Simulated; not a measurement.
{"series": "Thermal ALD on Rh(111) with CH3CH2I and then H2", "what_changes": "the metal's precursor", "about": "These values are gathered from the members' own records, and the series may have further members that aren't given here. A pair of members is compared in the methods that have both. The methods disagree on it if two put it in opposite orders, each by more than any stated margin, and it's otherwise too close to tell if one is within that margin. Signs are counted likewise. A percentage is null where the mean size is within the margin. Agreement between methods doesn't show that they're right.", "quantities": [{"quantity": "the lowest temperature at which the film grows, limited or not, in K", "methods_and_checks": ["Our own mean-field simulations of thermal ALD on one face of the film, every 25 °C from 50 to 650 °C, with rate constants from plane-wave DFT: rev-vdW-DF2's structures and vibrations, and each functional's single points. Doses are 10 Pa of the precursor for 2 s and 100 Pa of each co-reactant for 10 s. optB88-vdW is close kin to rev-vdW-DF2, and RPBE has no dispersion, which can give a molecule a false barrier to landing. The model has only the film's own surface and buries free carbon only where a quantity says so, so it can miss the decomposition that ends a real window. It assumes that by-products never return, so that an uphill cycle can run, that a dose of Si or B limits itself, and that just one layer of a compound film can react in a cycle, and mixes freely. It also assumes that H and a co-reactant's own species don't crowd the precursor's, though in DFT's layers they do. Many windows rest on that, so a note gives rev-vdW-DF2's value with shared crowding where it differs. Each cycle has its own list of steps, whose choice can change a carbon-bearing precursor's growth hundreds of times, and decide whether there is any. A full layer can jam, since a step's products need their whole size in it, which can give a false lack of growth. Growth can be very sensitive to those sizes: making one residue 7% smaller cut one cycle's a hundredfold, and giving fragments that differ only in H their own sizes, in place of one, moved some onsets by over 200 K, in several functionals alike. Growth counts as the film's where it's near its composition, the precursor doesn't go on depositing with its residues, and no one foreign solid stays favoured, with over one atom a nm² of its foreign elements on the face, through all the doses (in unlimited growth, the precursor's) of the last cycle, or of most of the last ones where they swing. One usually is after some dose, so a real film may be impure. Growth doesn't count as self-limited where a longer dose of the precursor, or of a co-reactant with Al or Zn, was found to raise the deposit steeply, to several layers. All four functionals put every checked deposition from a halide, a carbonyl or RuO4 too far uphill, by about half of its enthalpy's mean size, so a lack of growth, or etching, may be false even where they agree. This model missed our pass mark against published processes (70% of each outcome right, and temperatures within 50 K, better than guessing their median and 75% in order). So did an earlier version, whose cases guided its changes. It ran at its own doses, on flat faces, and is fitted to no case, but wasn't built blind to any. Growth counted, self-limited or not, at any temperature that the paper tried, unless one foreign solid stayed favoured. The figures are rev-vdW-DF2's. Its new cases are too few for a pass. Of 6 processes that grew the metal, it grew it in 3, but all of those are just old cases with one more dose. In 6 that grew an oxide or a nitride, it grew no metal, but nothing else either. For 7 precursors, its temperatures of decomposition were a mean 219 K from the published ones (42% of the absolute temperature; +162 K with its sign), or 120 K (23%; +40 K) if their carbon can become graphite, against 85 K for guessing their median. Many of the published ones are only upper bounds, and one is disputed. On the old cases, which are no test of the changes, it grew the metal in 19 of the 24 that did (RPBE in 4, and rev-vdW-DF2 in 2 if every adsorbate crowds every other), and wrongly in 3 of the 11 that didn't. It was off by 78 K (16%; +58 K) in 18 lowest reported temperatures of growth, against 47 K for guessing, and by 267 K (50%; +255 K) in 8 of decomposition, or 126 K (24%; +37 K) with graphite, against 86 K. Temperatures outside 50 to 650 °C count as those ends, and without graphite 9 of the 15 precursors didn't decompose below 650 °C. Most of the processes that grew the metal burn the ligands of Ru, Rh or Ir, and none confirms the model's growth from a chloride, or of a silicide or an aluminide. The model also missed our pass mark on published processes for Co, Cu, Ni, Pt, W and four nitrides, with no silicide or aluminide among them. They were listed beforehand, but the model was then changed after runs on closely related cycles, and a few weren't calculated. In rev-vdW-DF2 it grew the metal in 13 of 15 that did (7 if every adsorbate crowds every other, and 4 in RPBE), though two of those were only a Cu precursor's own decomposition. The count stayed at 13 until more of nitrogen's steps were added, which made it 14, but that came after these results had been seen, so the gain is no test. It grew the metal in just 2 of 12 more that had been set aside as poorer tests. It grew a conducting nitride in 2 of 10 that did, and only from 450 °C. Of 28 that gave an oxide, another nitride or nothing, it wrongly grew the conductor in 11 (4 with that crowding), and nothing in 14. With O₂ or O₃ as the only co-reactant, all 12 processes of Co, Cu, Ni and W really gave oxides, but it gave the metal in 7. It was off by a mean 122 K (23% of the absolute temperature; +89 K with its sign) in 11 lowest reported temperatures of growth, most of all on the nitrides, against 79 K for guessing their median. In 11 temperatures of decomposition, many only bounds and none on Cu or Ni, it was off by 264 K (51%; +264 K), or 135 K (26%; +84 K) with graphite, against 66 K. Those figures count as 650 °C the 2 that didn't grow below that, and the 7 that didn't decompose (1 with graphite)."], "members": [{"member": "Rh(C2H4)2(acac)", "note": "None up to 923 K in RPBE. With shared crowding, 523 K. The cycles already deposit from 398 K in optB88-vdW (solid C), and only the favouring of that solid keeps this from counting. How much of it would form wasn't calculated. At 275 °C rev-vdW-DF2 favours solid C after Rh(C2H4)2(acac), by 1.03 eV an atom; and C after CH3CH2I, by 1.04 eV an atom. The model keeps such atoms on top, for another dose to remove, so a real film may be less pure, or that solid. The precursor's carbon has no sink in the model's main runs, so any that stays shuts the face, and limits the growth by assumption. A lack of deposition by the precursor alone, or a window's upper end, is therefore no sign that it's stable. Only bare C atoms and chains become graphite, so any other fragments can jam the face, and delay that by over 100 K.", "rev-vdW-DF2": 398.0, "r²SCAN+rVV10": 448.0, "optB88-vdW": 448.0}, {"member": "Rh(C2H4)2Cp", "note": "None up to 923 K in RPBE. With shared crowding, 598 K. The cycles already deposit from 498 K in rev-vdW-DF2 (solid C) and 473 K in optB88-vdW (solid C), and only the favouring of that solid keeps this from counting. How much of it would form wasn't calculated. At 350 °C rev-vdW-DF2 favours solid C after Rh(C2H4)2Cp, by 0.92 eV an atom; and C after CH3CH2I, by 0.84 eV an atom. The model keeps such atoms on top, for another dose to remove, so a real film may be less pure, or that solid. The precursor's carbon has no sink in the model's main runs, so any that stays shuts the face, and limits the growth by assumption. A lack of deposition by the precursor alone, or a window's upper end, is therefore no sign that it's stable. In the other limit, if its carbon can also become graphite with no barrier, which may be too easy, the precursor alone first goes on depositing at 350 °C in rev-vdW-DF2. Only bare C atoms and chains become graphite, so any other fragments can jam the face, and delay that by over 100 K. At 200 °C in r²SCAN+rVV10 the cycles don't settle, but swing, and their mean is given. Such swings need the model's uniform layer, and may not be real.", "rev-vdW-DF2": 573.0, "r²SCAN+rVV10": 473.0, "optB88-vdW": 573.0}, {"member": "Rh(CH2CHCH2)(CO)2", "note": "The cycles already deposit from 348 K in RPBE (solid C), and only the favouring of that solid keeps this from counting. How much of it would form wasn't calculated. At 200 °C rev-vdW-DF2 favours solid C after Rh(CH2CHCH2)(CO)2, by 1.19 eV an atom; and C after CH3CH2I, by 1.16 eV an atom. The model keeps such atoms on top, for another dose to remove, so a real film may be less pure, or that solid. The precursor's carbon has no sink in the model's main runs, so any that stays shuts the face, and limits the growth by assumption. A lack of deposition by the precursor alone, or a window's upper end, is therefore no sign that it's stable. In the other limit, if its carbon can also become graphite with no barrier, which may be too easy, the precursor alone first goes on depositing at 200 °C in rev-vdW-DF2. Only bare C atoms and chains become graphite, so any other fragments can jam the face, and delay that by over 100 K.", "rev-vdW-DF2": 373.0, "r²SCAN+rVV10": 398.0, "optB88-vdW": 348.0, "RPBE": 423.0}, {"member": "Rh(CH2CHCH2)3", "note": "Perhaps lower in rev-vdW-DF2, r²SCAN+rVV10, optB88-vdW and RPBE. At 250 °C rev-vdW-DF2 favours solid C after Rh(CH2CHCH2)3, by 1.16 eV an atom; and C after CH3CH2I, by 1.11 eV an atom. The model keeps such atoms on top, for another dose to remove, so a real film may be less pure, or that solid. As the precursor lands, a ligand already lets go of much of its hold on the metal, so its binding includes that, and its first barriers aren't those of the whole molecule. Whether a search finds such a form is partly chance, and can make similar precursors' binding differ by over 2 eV. The precursor's carbon has no sink in the model's main runs, so any that stays shuts the face, and limits the growth by assumption. A lack of deposition by the precursor alone, or a window's upper end, is therefore no sign that it's stable. Only bare C atoms and chains become graphite, so any other fragments can jam the face, and delay that by over 100 K.", "rev-vdW-DF2": 323.0, "r²SCAN+rVV10": 323.0, "optB88-vdW": 323.0, "RPBE": 323.0}, {"member": "Rh(CH2CHCHCH2)Cp", "note": "Perhaps lower in r²SCAN+rVV10 and RPBE. With shared crowding, 323 K. The cycles already deposit from 398 K in rev-vdW-DF2 (solid C) and 423 K in optB88-vdW (solid C), and only the favouring of that solid keeps this from counting. How much of it would form wasn't calculated. At 350 °C rev-vdW-DF2 favours solid C after Rh(CH2CHCHCH2)Cp, by 0.97 eV an atom; and C after CH3CH2I, by 0.99 eV an atom. The model keeps such atoms on top, for another dose to remove, so a real film may be less pure, or that solid. As the precursor lands, a ligand already lets go of much of its hold on the metal, so its binding includes that, and its first barriers aren't those of the whole molecule. Whether a search finds such a form is partly chance, and can make similar precursors' binding differ by over 2 eV. The precursor's carbon has no sink in the model's main runs, so any that stays shuts the face, and limits the growth by assumption. A lack of deposition by the precursor alone, or a window's upper end, is therefore no sign that it's stable. In the other limit, if its carbon can also become graphite with no barrier, which may be too easy, the precursor alone first goes on depositing at 450 °C in rev-vdW-DF2. Only bare C atoms and chains become graphite, so any other fragments can jam the face, and delay that by over 100 K. ", "rev-vdW-DF2": 448.0, "r²SCAN+rVV10": 323.0, "optB88-vdW": 598.0, "RPBE": 323.0}, {"member": "Rh(EtCp)(CO)2", "note": "None up to 923 K in RPBE. With shared crowding, 623 K. The cycles already deposit from 348 K in RPBE (solid C), and only the favouring of that solid keeps this from counting. How much of it would form wasn't calculated. At 350 °C rev-vdW-DF2 favours solid C after Rh(EtCp)(CO)2, by 0.94 eV an atom; and C after CH3CH2I, by 0.96 eV an atom. The model keeps such atoms on top, for another dose to remove, so a real film may be less pure, or that solid. The precursor's carbon has no sink in the model's main runs, so any that stays shuts the face, and limits the growth by assumption. A lack of deposition by the precursor alone, or a window's upper end, is therefore no sign that it's stable. In the other limit, if its carbon can also become graphite with no barrier, which may be too easy, the precursor alone first goes on depositing at 325 °C in rev-vdW-DF2. Only bare C atoms and chains become graphite, so any other fragments can jam the face, and delay that by over 100 K.", "rev-vdW-DF2": 398.0, "r²SCAN+rVV10": 423.0, "optB88-vdW": 373.0}, {"member": "Rh(EtCp)(chd)", "note": "None up to 923 K in RPBE. The cycles already deposit from 548 K in rev-vdW-DF2 (solid C) and 523 K in optB88-vdW (solid C), and only the favouring of that solid keeps this from counting. How much of it would form wasn't calculated. At 350 °C rev-vdW-DF2 favours solid C after Rh(EtCp)(chd), by 0.81 eV an atom; and C after CH3CH2I, by 0.81 eV an atom. The model keeps such atoms on top, for another dose to remove, so a real film may be less pure, or that solid. The precursor's carbon has no sink in the model's main runs, so any that stays shuts the face, and limits the growth by assumption. A lack of deposition by the precursor alone, or a window's upper end, is therefore no sign that it's stable. In the other limit, if its carbon can also become graphite with no barrier, which may be too easy, the precursor alone first goes on depositing at 325 °C in rev-vdW-DF2. Only bare C atoms and chains become graphite, so any other fragments can jam the face, and delay that by over 100 K.", "rev-vdW-DF2": 573.0, "r²SCAN+rVV10": 573.0, "optB88-vdW": 573.0}, {"member": "Rh(EtCp)(cod)", "note": "None up to 923 K in RPBE. With shared crowding, 673 K. The cycles already deposit from 523 K in optB88-vdW (solid C), and only the favouring of that solid keeps this from counting. How much of it would form wasn't calculated. At 375 °C rev-vdW-DF2 favours solid C after Rh(EtCp)(cod), by 0.82 eV an atom; and C after CH3CH2I, by 0.80 eV an atom. The model keeps such atoms on top, for another dose to remove, so a real film may be less pure, or that solid. The precursor's carbon has no sink in the model's main runs, so any that stays shuts the face, and limits the growth by assumption. A lack of deposition by the precursor alone, or a window's upper end, is therefore no sign that it's stable. In the other limit, if its carbon can also become graphite with no barrier, which may be too easy, the precursor alone first goes on depositing at 325 °C in rev-vdW-DF2. Only bare C atoms and chains become graphite, so any other fragments can jam the face, and delay that by over 100 K. At 250 °C in r²SCAN+rVV10; 250 °C in optB88-vdW the cycles don't settle, but swing, and their mean is given. Such swings need the model's uniform layer, and may not be real.", "rev-vdW-DF2": 548.0, "r²SCAN+rVV10": 573.0, "optB88-vdW": 548.0}, {"member": "Rh(Me-amd)(CO)2", "note": "None up to 923 K in optB88-vdW. With shared crowding, none. The cycles already deposit from 548 K in rev-vdW-DF2 (solid C), 548 K in optB88-vdW (solid C) and 348 K in RPBE (solid C), and only the favouring of that solid keeps this from counting. How much of it would form wasn't calculated. The model keeps such atoms on top, for another dose to remove, so a real film may be less pure, or that solid. That run has only the shared steps, and may crowd the precursor's own O, N or Si differently, so either result may be false. The precursor's carbon has no sink in the model's main runs, so any that stays shuts the face, and limits the growth by assumption. A lack of deposition by the precursor alone, or a window's upper end, is therefore no sign that it's stable. In the other limit, if its carbon can also become graphite with no barrier, which may be too easy, the precursor alone first goes on depositing at 275 °C in rev-vdW-DF2. Only bare C atoms and chains become graphite, so any other fragments can jam the face, and delay that by over 100 K. Only thresholds tell the two apart, so it may still rise in step with the dose.", "rev-vdW-DF2": 573.0, "r²SCAN+rVV10": 573.0, "RPBE": 423.0}, {"member": "Rh(MeCp)(chd)", "note": "None up to 923 K in RPBE. With shared crowding, 673 K. The cycles already deposit from 598 K in rev-vdW-DF2 (solid C) and 598 K in optB88-vdW (solid C), and only the favouring of that solid keeps this from counting. How much of it would form wasn't calculated. At 400 °C rev-vdW-DF2 favours solid C after Rh(MeCp)(chd), by 1.04 eV an atom; and C after CH3CH2I, by 0.95 eV an atom. The model keeps such atoms on top, for another dose to remove, so a real film may be less pure, or that solid. The precursor's carbon has no sink in the model's main runs, so any that stays shuts the face, and limits the growth by assumption. A lack of deposition by the precursor alone, or a window's upper end, is therefore no sign that it's stable. In the other limit, if its carbon can also become graphite with no barrier, which may be too easy, the precursor alone first goes on depositing at 375 °C in rev-vdW-DF2. Only bare C atoms and chains become graphite, so any other fragments can jam the face, and delay that by over 100 K.", "rev-vdW-DF2": 648.0, "r²SCAN+rVV10": 598.0, "optB88-vdW": 648.0}, {"member": "Rh(acac)(CO)2", "note": "With shared crowding, 473 K. The cycles already deposit from 398 K in optB88-vdW (solid C) and 473 K in RPBE (solid C), and only the favouring of that solid keeps this from counting. How much of it would form wasn't calculated. At 225 °C rev-vdW-DF2 favours solid C after Rh(acac)(CO)2, by 1.14 eV an atom; and C after CH3CH2I, by 1.16 eV an atom. The model keeps such atoms on top, for another dose to remove, so a real film may be less pure, or that solid. The precursor's carbon has no sink in the model's main runs, so any that stays shuts the face, and limits the growth by assumption. A lack of deposition by the precursor alone, or a window's upper end, is therefore no sign that it's stable. Only bare C atoms and chains become graphite, so any other fragments can jam the face, and delay that by over 100 K. Near or below the simulated amounts of CHC*, DFT's layers rebuild the face or react, so their saturation is unsure, and a real face may go on reacting.", "rev-vdW-DF2": 398.0, "r²SCAN+rVV10": 448.0, "optB88-vdW": 473.0, "RPBE": 698.0}, {"member": "Rh(acac)(cod)", "note": "None up to 923 K in RPBE. With shared crowding, 673 K. The cycles already deposit from 573 K in rev-vdW-DF2 (solid C) and 523 K in optB88-vdW (solid C), and only the favouring of that solid keeps this from counting. How much of it would form wasn't calculated. At 400 °C rev-vdW-DF2 favours solid C after Rh(acac)(cod), by 0.93 eV an atom; and C after CH3CH2I, by 0.95 eV an atom. The model keeps such atoms on top, for another dose to remove, so a real film may be less pure, or that solid. The precursor's carbon has no sink in the model's main runs, so any that stays shuts the face, and limits the growth by assumption. A lack of deposition by the precursor alone, or a window's upper end, is therefore no sign that it's stable. In the other limit, if its carbon can also become graphite with no barrier, which may be too easy, the precursor alone first goes on depositing at 375 °C in rev-vdW-DF2. Only bare C atoms and chains become graphite, so any other fragments can jam the face, and delay that by over 100 K. At 225 to 250 °C in optB88-vdW the cycles don't settle, but swing, and their mean is given. Such swings need the model's uniform layer, and may not be real.", "rev-vdW-DF2": 648.0, "r²SCAN+rVV10": 573.0, "optB88-vdW": 673.0}, {"member": "Rh(acac)3", "note": "None up to 923 K in RPBE. With shared crowding, 798 K. The cycles already deposit from 448 K in rev-vdW-DF2 (solid C), and only the favouring of that solid keeps this from counting. How much of it would form wasn't calculated. The model keeps such atoms on top, for another dose to remove, so a real film may be less pure, or that solid. The precursor's carbon has no sink in the model's main runs, so any that stays shuts the face, and limits the growth by assumption. A lack of deposition by the precursor alone, or a window's upper end, is therefore no sign that it's stable. In the other limit, if its carbon can also become graphite with no barrier, which may be too easy, the precursor alone first goes on depositing at 225 °C in rev-vdW-DF2. Only bare C atoms and chains become graphite, so any other fragments can jam the face, and delay that by over 100 K.", "rev-vdW-DF2": 473.0, "r²SCAN+rVV10": 498.0, "optB88-vdW": 448.0}, {"member": "Rh(cod)Cp", "note": "None up to 923 K in RPBE. With shared crowding, 623 K. The cycles already deposit from 498 K in rev-vdW-DF2 (solid C) and 498 K in optB88-vdW (solid C), and only the favouring of that solid keeps this from counting. How much of it would form wasn't calculated. At 350 °C rev-vdW-DF2 favours solid C after Rh(cod)Cp, by 1.00 eV an atom; and C after CH3CH2I, by 0.95 eV an atom. The model keeps such atoms on top, for another dose to remove, so a real film may be less pure, or that solid. The precursor's carbon has no sink in the model's main runs, so any that stays shuts the face, and limits the growth by assumption. A lack of deposition by the precursor alone, or a window's upper end, is therefore no sign that it's stable. In the other limit, if its carbon can also become graphite with no barrier, which may be too easy, the precursor alone first goes on depositing at 375 °C in rev-vdW-DF2. Only bare C atoms and chains become graphite, so any other fragments can jam the face, and delay that by over 100 K. Such swings need the model's uniform layer, and may not be real.", "rev-vdW-DF2": 573.0, "r²SCAN+rVV10": 498.0, "optB88-vdW": 598.0}, {"member": "Rh(hfac)(CO)2", "note": "With shared crowding, 623 K. The cycles already deposit from 398 K in rev-vdW-DF2 (solid C) and 398 K in optB88-vdW (solid C), and only the favouring of that solid keeps this from counting. How much of it would form wasn't calculated. The model keeps such atoms on top, for another dose to remove, so a real film may be less pure, or that solid. The precursor's carbon has no sink in the model's main runs, so any that stays shuts the face, and limits the growth by assumption. A lack of deposition by the precursor alone, or a window's upper end, is therefore no sign that it's stable. In the other limit, if its carbon can also become graphite with no barrier, which may be too easy, the precursor alone still stops up to 650 °C in rev-vdW-DF2. Other residues, or fragments that don't reach bare C, can still shut the face, so that is no sign of stability either. RhF3 leaves as fast as its vapour pressure in the model allows at 400 to 450 °C in rev-vdW-DF2; 500 to 600 °C in r²SCAN+rVV10; 450 to 500 °C in optB88-vdW. That rate is an upper bound, and the pressure can be several powers of ten off, so any etching, onset or end of growth there is unsure. Such swings need the model's uniform layer, and may not be real.", "rev-vdW-DF2": 448.0, "r²SCAN+rVV10": 448.0, "optB88-vdW": 448.0, "RPBE": 573.0}, {"member": "RhCl3", "note": "Perhaps lower in RPBE. With shared crowding, 448 K. In rev-vdW-DF2, if it is as volatile as RhI3, RhCl3's dose is over 10,000 times its vapour pressure at 50 to 575 °C, so it would probably just condense there. The model doesn't let it, so any growth there may be false.", "rev-vdW-DF2": 398.0, "r²SCAN+rVV10": 423.0, "optB88-vdW": 373.0, "RPBE": 323.0}, {"member": "RhCp(CO)2", "note": "With shared crowding, 598 K. The cycles already deposit from 348 K in optB88-vdW (solid C), and only the favouring of that solid keeps this from counting. How much of it would form wasn't calculated. At 350 °C rev-vdW-DF2 favours solid C after RhCp(CO)2, by 1.09 eV an atom; and C after CH3CH2I, by 1.07 eV an atom. The model keeps such atoms on top, for another dose to remove, so a real film may be less pure, or that solid. The precursor's carbon has no sink in the model's main runs, so any that stays shuts the face, and limits the growth by assumption. A lack of deposition by the precursor alone, or a window's upper end, is therefore no sign that it's stable. In the other limit, if its carbon can also become graphite with no barrier, which may be too easy, the precursor alone first goes on depositing at 400 °C in rev-vdW-DF2. Only bare C atoms and chains become graphite, so any other fragments can jam the face, and delay that by over 100 K. ", "rev-vdW-DF2": 373.0, "r²SCAN+rVV10": 423.0, "optB88-vdW": 598.0, "RPBE": 348.0}, {"member": "RhF6", "note": "Perhaps lower in rev-vdW-DF2 and optB88-vdW. With shared crowding, 373 K. At 275 °C rev-vdW-DF2 favours solid RhF3 after RhF6, by 0.70 eV an atom; and RhF3 after CH3CH2I, by 0.68 eV an atom. The model keeps such atoms on top, for another dose to remove, so a real film may be less pure, or that solid. That rate is an upper bound, and the pressure can be several powers of ten off, so any etching, onset or end of growth there is unsure. Up to 400 °C the film is etched as RhF5 in only some functionals (400 °C in RPBE), so that may be their error. Near or below the simulated amounts of F*, DFT's layers rebuild the face or react, so their saturation is unsure, and a real face may go on reacting.", "rev-vdW-DF2": 323.0, "r²SCAN+rVV10": 348.0, "optB88-vdW": 323.0, "RPBE": 548.0}, {"member": "RhH(CO)4", "note": "None up to 923 K in optB88-vdW. Perhaps lower in rev-vdW-DF2. The cycles already deposit from 323 K in optB88-vdW (solid RhI3) and 323 K in RPBE (solid C), and only the favouring of that solid keeps this from counting. How much of it would form wasn't calculated. The precursor's carbon has no sink in the model's main runs, so any that stays shuts the face, and limits the growth by assumption. A lack of deposition by the precursor alone, or a window's upper end, is therefore no sign that it's stable. In the other limit, if its carbon can also become graphite with no barrier, which may be too easy, the precursor alone first goes on depositing at 75 °C in rev-vdW-DF2. Only bare C atoms and chains become graphite, so any other fragments can jam the face, and delay that by over 100 K.", "rev-vdW-DF2": 323.0, "r²SCAN+rVV10": 348.0, "RPBE": 773.0}, {"member": "RhH(PF3)4", "note": "None up to 923 K in rev-vdW-DF2, r²SCAN+rVV10, optB88-vdW and RPBE. The cycles already deposit from 323 K in rev-vdW-DF2 (solid C), 323 K in r²SCAN+rVV10 (solid RhI3) and 323 K in optB88-vdW (solid C), and only the favouring of that solid keeps this from counting. How much of it would form wasn't calculated. "}, {"member": "[RhCl(CO)2]2", "note": "The cycles already deposit from 373 K in rev-vdW-DF2 (solid C) and 373 K in optB88-vdW (solid C), and only the favouring of that solid keeps this from counting. How much of it would form wasn't calculated. The precursor's carbon has no sink in the model's main runs, so any that stays shuts the face, and limits the growth by assumption. A lack of deposition by the precursor alone, or a window's upper end, is therefore no sign that it's stable. In the other limit, if its carbon can also become graphite with no barrier, which may be too easy, the precursor alone first goes on depositing at 250 °C in rev-vdW-DF2. Only bare C atoms and chains become graphite, so any other fragments can jam the face, and delay that by over 100 K. RhCl3 (which is assumed to be as volatile as RhI3) leaves as fast as its vapour pressure in the model allows at 475 to 650 °C in rev-vdW-DF2; 550 to 650 °C in r²SCAN+rVV10; 525 to 650 °C in optB88-vdW. That rate is an upper bound, and the pressure can be several powers of ten off, so any etching, onset or end of growth there is unsure.", "rev-vdW-DF2": 398.0, "r²SCAN+rVV10": 423.0, "optB88-vdW": 398.0, "RPBE": 348.0}, {"member": "[RhCl(PF3)2]2", "note": "Perhaps lower in RPBE. RhCl3 (which is assumed to be as volatile as RhI3) leaves as fast as its vapour pressure in the model allows at 550 to 625 °C in r²SCAN+rVV10; 525 °C in optB88-vdW. That rate is an upper bound, and the pressure can be several powers of ten off, so any etching, onset or end of growth there is unsure.", "rev-vdW-DF2": 373.0, "r²SCAN+rVV10": 398.0, "optB88-vdW": 373.0, "RPBE": 323.0}], "agreement": {"margin": 25.0, "all methods but RPBE": {"on_each_member's_sign": {"agree": 21, "disagree": 0}, "on_each_pair's_order": {"agree": 124, "disagree": 15, "too_close_to_tell": 71}}, "all methods": {"on_each_member's_sign": {"agree": 21, "disagree": 0}, "on_each_pair's_order": {"agree": 103, "disagree": 37, "too_close_to_tell": 70}}, "r²SCAN+rVV10 against rev-vdW-DF2": {"on_each_member's_sign": {"agree": 21, "disagree": 0}, "on_each_pair's_order": {"agree": 137, "disagree": 8, "too_close_to_tell": 65}, "mean_difference": -2.38, "mean_absolute_difference_as_percent_of_the_mean_size": 8.3, "mean_absolute_difference_in_changes_between_members_as_percent_of_their_mean_size": 43.9}, "optB88-vdW against rev-vdW-DF2": {"on_each_member's_sign": {"agree": 19, "disagree": 0}, "on_each_pair's_order": {"agree": 115, "disagree": 4, "too_close_to_tell": 52}, "mean_difference": 23.7, "mean_absolute_difference_as_percent_of_the_mean_size": 7.5, "mean_absolute_difference_in_changes_between_members_as_percent_of_their_mean_size": 49.8}, "RPBE against rev-vdW-DF2": {"on_each_member's_sign": {"agree": 12, "disagree": 0}, "on_each_pair's_order": {"agree": 15, "disagree": 21, "too_close_to_tell": 30}, "mean_difference": 56.2, "mean_absolute_difference_as_percent_of_the_mean_size": 34.2, "mean_absolute_difference_in_changes_between_members_as_percent_of_their_mean_size": 275.9}}}, {"quantity": "the lowest temperature at which the precursor by itself goes on depositing its metal, or a carbide, nitride, oxide or phosphide of it, in K", "methods_and_checks": ["Our own mean-field simulations of thermal ALD on one face of the film, every 25 °C from 50 to 650 °C, with rate constants from plane-wave DFT: rev-vdW-DF2's structures and vibrations, and each functional's single points. Doses are 10 Pa of the precursor for 2 s and 100 Pa of each co-reactant for 10 s. optB88-vdW is close kin to rev-vdW-DF2, and RPBE has no dispersion, which can give a molecule a false barrier to landing. The model has only the film's own surface and buries free carbon only where a quantity says so, so it can miss the decomposition that ends a real window. It assumes that by-products never return, so that an uphill cycle can run, that a dose of Si or B limits itself, and that just one layer of a compound film can react in a cycle, and mixes freely. It also assumes that H and a co-reactant's own species don't crowd the precursor's, though in DFT's layers they do. Many windows rest on that, so a note gives rev-vdW-DF2's value with shared crowding where it differs. Each cycle has its own list of steps, whose choice can change a carbon-bearing precursor's growth hundreds of times, and decide whether there is any. A full layer can jam, since a step's products need their whole size in it, which can give a false lack of growth. Growth can be very sensitive to those sizes: making one residue 7% smaller cut one cycle's a hundredfold, and giving fragments that differ only in H their own sizes, in place of one, moved some onsets by over 200 K, in several functionals alike. Growth counts as the film's where it's near its composition, the precursor doesn't go on depositing with its residues, and no one foreign solid stays favoured, with over one atom a nm² of its foreign elements on the face, through all the doses (in unlimited growth, the precursor's) of the last cycle, or of most of the last ones where they swing. One usually is after some dose, so a real film may be impure. Growth doesn't count as self-limited where a longer dose of the precursor, or of a co-reactant with Al or Zn, was found to raise the deposit steeply, to several layers. All four functionals put every checked deposition from a halide, a carbonyl or RuO4 too far uphill, by about half of its enthalpy's mean size, so a lack of growth, or etching, may be false even where they agree. This model missed our pass mark against published processes (70% of each outcome right, and temperatures within 50 K, better than guessing their median and 75% in order). So did an earlier version, whose cases guided its changes. It ran at its own doses, on flat faces, and is fitted to no case, but wasn't built blind to any. Growth counted, self-limited or not, at any temperature that the paper tried, unless one foreign solid stayed favoured. The figures are rev-vdW-DF2's. Its new cases are too few for a pass. Of 6 processes that grew the metal, it grew it in 3, but all of those are just old cases with one more dose. In 6 that grew an oxide or a nitride, it grew no metal, but nothing else either. For 7 precursors, its temperatures of decomposition were a mean 219 K from the published ones (42% of the absolute temperature; +162 K with its sign), or 120 K (23%; +40 K) if their carbon can become graphite, against 85 K for guessing their median. Many of the published ones are only upper bounds, and one is disputed. On the old cases, which are no test of the changes, it grew the metal in 19 of the 24 that did (RPBE in 4, and rev-vdW-DF2 in 2 if every adsorbate crowds every other), and wrongly in 3 of the 11 that didn't. It was off by 78 K (16%; +58 K) in 18 lowest reported temperatures of growth, against 47 K for guessing, and by 267 K (50%; +255 K) in 8 of decomposition, or 126 K (24%; +37 K) with graphite, against 86 K. Temperatures outside 50 to 650 °C count as those ends, and without graphite 9 of the 15 precursors didn't decompose below 650 °C. Most of the processes that grew the metal burn the ligands of Ru, Rh or Ir, and none confirms the model's growth from a chloride, or of a silicide or an aluminide. The model also missed our pass mark on published processes for Co, Cu, Ni, Pt, W and four nitrides, with no silicide or aluminide among them. They were listed beforehand, but the model was then changed after runs on closely related cycles, and a few weren't calculated. In rev-vdW-DF2 it grew the metal in 13 of 15 that did (7 if every adsorbate crowds every other, and 4 in RPBE), though two of those were only a Cu precursor's own decomposition. The count stayed at 13 until more of nitrogen's steps were added, which made it 14, but that came after these results had been seen, so the gain is no test. It grew the metal in just 2 of 12 more that had been set aside as poorer tests. It grew a conducting nitride in 2 of 10 that did, and only from 450 °C. Of 28 that gave an oxide, another nitride or nothing, it wrongly grew the conductor in 11 (4 with that crowding), and nothing in 14. With O₂ or O₃ as the only co-reactant, all 12 processes of Co, Cu, Ni and W really gave oxides, but it gave the metal in 7. It was off by a mean 122 K (23% of the absolute temperature; +89 K with its sign) in 11 lowest reported temperatures of growth, most of all on the nitrides, against 79 K for guessing their median. In 11 temperatures of decomposition, many only bounds and none on Cu or Ni, it was off by 264 K (51%; +264 K), or 135 K (26%; +84 K) with graphite, against 66 K. Those figures count as 650 °C the 2 that didn't grow below that, and the 7 that didn't decompose (1 with graphite)."], "members": [{"member": "Rh(C2H4)2(acac)", "note": "No temperature can be given in rev-vdW-DF2, r²SCAN+rVV10, optB88-vdW and RPBE. The precursor's carbon has no sink in the model's main runs, so any that stays shuts the face, and limits the growth by assumption. A lack of deposition by the precursor alone, or a window's upper end, is therefore no sign that it's stable. Only bare C atoms and chains become graphite, so any other fragments can jam the face, and delay that by over 100 K."}, {"member": "Rh(C2H4)2Cp", "note": "No temperature can be given in rev-vdW-DF2, r²SCAN+rVV10, optB88-vdW and RPBE. The precursor's carbon has no sink in the model's main runs, so any that stays shuts the face, and limits the growth by assumption. A lack of deposition by the precursor alone, or a window's upper end, is therefore no sign that it's stable. In the other limit, if its carbon can also become graphite with no barrier, which may be too easy, the precursor alone first goes on depositing at 350 °C in rev-vdW-DF2. Only bare C atoms and chains become graphite, so any other fragments can jam the face, and delay that by over 100 K."}, {"member": "Rh(CH2CHCH2)(CO)2", "note": "With shared crowding, 473 K. The precursor's carbon has no sink in the model's main runs, so any that stays shuts the face, and limits the growth by assumption. A lack of deposition by the precursor alone, or a window's upper end, is therefore no sign that it's stable. In the other limit, if its carbon can also become graphite with no barrier, which may be too easy, the precursor alone first goes on depositing at 200 °C in rev-vdW-DF2. Only bare C atoms and chains become graphite, so any other fragments can jam the face, and delay that by over 100 K.", "rev-vdW-DF2": 498.0, "r²SCAN+rVV10": 498.0, "optB88-vdW": 473.0, "RPBE": 473.0}, {"member": "Rh(CH2CHCH2)3", "note": "No temperature can be given in RPBE. With shared crowding, 698 K. As the precursor lands, a ligand already lets go of much of its hold on the metal, so its binding includes that, and its first barriers aren't those of the whole molecule. Whether a search finds such a form is partly chance, and can make similar precursors' binding differ by over 2 eV. The precursor's carbon has no sink in the model's main runs, so any that stays shuts the face, and limits the growth by assumption. A lack of deposition by the precursor alone, or a window's upper end, is therefore no sign that it's stable. Only bare C atoms and chains become graphite, so any other fragments can jam the face, and delay that by over 100 K.", "rev-vdW-DF2": 673.0, "r²SCAN+rVV10": 698.0, "optB88-vdW": 573.0}, {"member": "Rh(CH2CHCHCH2)Cp", "note": "No temperature can be given in RPBE. As the precursor lands, a ligand already lets go of much of its hold on the metal, so its binding includes that, and its first barriers aren't those of the whole molecule. Whether a search finds such a form is partly chance, and can make similar precursors' binding differ by over 2 eV. The precursor's carbon has no sink in the model's main runs, so any that stays shuts the face, and limits the growth by assumption. A lack of deposition by the precursor alone, or a window's upper end, is therefore no sign that it's stable. In the other limit, if its carbon can also become graphite with no barrier, which may be too easy, the precursor alone first goes on depositing at 450 °C in rev-vdW-DF2. Only bare C atoms and chains become graphite, so any other fragments can jam the face, and delay that by over 100 K.", "rev-vdW-DF2": 823.0, "r²SCAN+rVV10": 848.0, "optB88-vdW": 798.0}, {"member": "Rh(EtCp)(CO)2", "note": "With shared crowding, 673 K. The precursor's carbon has no sink in the model's main runs, so any that stays shuts the face, and limits the growth by assumption. A lack of deposition by the precursor alone, or a window's upper end, is therefore no sign that it's stable. In the other limit, if its carbon can also become graphite with no barrier, which may be too easy, the precursor alone first goes on depositing at 325 °C in rev-vdW-DF2. Only bare C atoms and chains become graphite, so any other fragments can jam the face, and delay that by over 100 K.", "rev-vdW-DF2": 773.0, "r²SCAN+rVV10": 823.0, "optB88-vdW": 673.0, "RPBE": 348.0}, {"member": "Rh(EtCp)(chd)", "note": "No temperature can be given in rev-vdW-DF2, r²SCAN+rVV10, optB88-vdW and RPBE. The precursor's carbon has no sink in the model's main runs, so any that stays shuts the face, and limits the growth by assumption. A lack of deposition by the precursor alone, or a window's upper end, is therefore no sign that it's stable. In the other limit, if its carbon can also become graphite with no barrier, which may be too easy, the precursor alone first goes on depositing at 325 °C in rev-vdW-DF2. Only bare C atoms and chains become graphite, so any other fragments can jam the face, and delay that by over 100 K."}, {"member": "Rh(EtCp)(cod)", "note": "No temperature can be given in rev-vdW-DF2, r²SCAN+rVV10, optB88-vdW and RPBE. The precursor's carbon has no sink in the model's main runs, so any that stays shuts the face, and limits the growth by assumption. A lack of deposition by the precursor alone, or a window's upper end, is therefore no sign that it's stable. In the other limit, if its carbon can also become graphite with no barrier, which may be too easy, the precursor alone first goes on depositing at 325 °C in rev-vdW-DF2. Only bare C atoms and chains become graphite, so any other fragments can jam the face, and delay that by over 100 K."}, {"member": "Rh(Me-amd)(CO)2", "note": "That run has only the shared steps, and may crowd the precursor's own O, N or Si differently, so either result may be false. The precursor's carbon has no sink in the model's main runs, so any that stays shuts the face, and limits the growth by assumption. A lack of deposition by the precursor alone, or a window's upper end, is therefore no sign that it's stable. In the other limit, if its carbon can also become graphite with no barrier, which may be too easy, the precursor alone first goes on depositing at 275 °C in rev-vdW-DF2. Only bare C atoms and chains become graphite, so any other fragments can jam the face, and delay that by over 100 K.", "rev-vdW-DF2": 548.0, "r²SCAN+rVV10": 573.0, "optB88-vdW": 548.0, "RPBE": 373.0}, {"member": "Rh(MeCp)(chd)", "note": "No temperature can be given in rev-vdW-DF2, r²SCAN+rVV10 and RPBE. The precursor's carbon has no sink in the model's main runs, so any that stays shuts the face, and limits the growth by assumption. A lack of deposition by the precursor alone, or a window's upper end, is therefore no sign that it's stable. In the other limit, if its carbon can also become graphite with no barrier, which may be too easy, the precursor alone first goes on depositing at 375 °C in rev-vdW-DF2. Only bare C atoms and chains become graphite, so any other fragments can jam the face, and delay that by over 100 K.", "optB88-vdW": 848.0}, {"member": "Rh(acac)(CO)2", "note": "No temperature can be given in RPBE. The precursor's carbon has no sink in the model's main runs, so any that stays shuts the face, and limits the growth by assumption. A lack of deposition by the precursor alone, or a window's upper end, is therefore no sign that it's stable. Only bare C atoms and chains become graphite, so any other fragments can jam the face, and delay that by over 100 K. Near or below the simulated amounts of CHC*, DFT's layers rebuild the face or react, so their saturation is unsure, and a real face may go on reacting.", "rev-vdW-DF2": 523.0, "r²SCAN+rVV10": 548.0, "optB88-vdW": 473.0}, {"member": "Rh(acac)(cod)", "note": "No temperature can be given in rev-vdW-DF2, r²SCAN+rVV10, optB88-vdW and RPBE. The precursor's carbon has no sink in the model's main runs, so any that stays shuts the face, and limits the growth by assumption. A lack of deposition by the precursor alone, or a window's upper end, is therefore no sign that it's stable. In the other limit, if its carbon can also become graphite with no barrier, which may be too easy, the precursor alone first goes on depositing at 375 °C in rev-vdW-DF2. Only bare C atoms and chains become graphite, so any other fragments can jam the face, and delay that by over 100 K."}, {"member": "Rh(acac)3", "note": "No temperature can be given in rev-vdW-DF2, r²SCAN+rVV10, optB88-vdW and RPBE. The precursor's carbon has no sink in the model's main runs, so any that stays shuts the face, and limits the growth by assumption. A lack of deposition by the precursor alone, or a window's upper end, is therefore no sign that it's stable. In the other limit, if its carbon can also become graphite with no barrier, which may be too easy, the precursor alone first goes on depositing at 225 °C in rev-vdW-DF2. Only bare C atoms and chains become graphite, so any other fragments can jam the face, and delay that by over 100 K."}, {"member": "Rh(cod)Cp", "note": "No temperature can be given in rev-vdW-DF2, r²SCAN+rVV10, optB88-vdW and RPBE. The precursor's carbon has no sink in the model's main runs, so any that stays shuts the face, and limits the growth by assumption. A lack of deposition by the precursor alone, or a window's upper end, is therefore no sign that it's stable. In the other limit, if its carbon can also become graphite with no barrier, which may be too easy, the precursor alone first goes on depositing at 375 °C in rev-vdW-DF2. Only bare C atoms and chains become graphite, so any other fragments can jam the face, and delay that by over 100 K."}, {"member": "Rh(hfac)(CO)2", "note": "No temperature can be given in rev-vdW-DF2, r²SCAN+rVV10, optB88-vdW and RPBE. The precursor's carbon has no sink in the model's main runs, so any that stays shuts the face, and limits the growth by assumption. A lack of deposition by the precursor alone, or a window's upper end, is therefore no sign that it's stable. In the other limit, if its carbon can also become graphite with no barrier, which may be too easy, the precursor alone still stops up to 650 °C in rev-vdW-DF2. Other residues, or fragments that don't reach bare C, can still shut the face, so that is no sign of stability either."}, {"member": "RhCl3", "note": "In rev-vdW-DF2, if it is as volatile as RhI3, RhCl3's dose is over 10,000 times its vapour pressure at 50 to 575 °C, so it would probably just condense there. The model doesn't let it, so any growth there may be false.", "rev-vdW-DF2": 523.0, "r²SCAN+rVV10": 573.0, "optB88-vdW": 523.0, "RPBE": 423.0}, {"member": "RhCp(CO)2", "note": "No temperature can be given in rev-vdW-DF2, r²SCAN+rVV10, optB88-vdW and RPBE. The precursor's carbon has no sink in the model's main runs, so any that stays shuts the face, and limits the growth by assumption. A lack of deposition by the precursor alone, or a window's upper end, is therefore no sign that it's stable. In the other limit, if its carbon can also become graphite with no barrier, which may be too easy, the precursor alone first goes on depositing at 400 °C in rev-vdW-DF2. Only bare C atoms and chains become graphite, so any other fragments can jam the face, and delay that by over 100 K."}, {"member": "RhF6", "note": "None up to 923 K in rev-vdW-DF2, r²SCAN+rVV10, optB88-vdW and RPBE. That rate is an upper bound, and the pressure can be several powers of ten off, so any etching, onset or end of growth there is unsure. Near or below the simulated amounts of F*, DFT's layers rebuild the face or react, so their saturation is unsure, and a real face may go on reacting."}, {"member": "RhH(CO)4", "note": "Perhaps lower in optB88-vdW and RPBE. The precursor's carbon has no sink in the model's main runs, so any that stays shuts the face, and limits the growth by assumption. A lack of deposition by the precursor alone, or a window's upper end, is therefore no sign that it's stable. In the other limit, if its carbon can also become graphite with no barrier, which may be too easy, the precursor alone first goes on depositing at 75 °C in rev-vdW-DF2. Only bare C atoms and chains become graphite, so any other fragments can jam the face, and delay that by over 100 K.", "rev-vdW-DF2": 348.0, "r²SCAN+rVV10": 373.0, "optB88-vdW": 323.0, "RPBE": 323.0}, {"member": "RhH(PF3)4", "note": "None up to 923 K in RPBE. Perhaps lower in rev-vdW-DF2, r²SCAN+rVV10 and optB88-vdW.", "rev-vdW-DF2": 323.0, "r²SCAN+rVV10": 323.0, "optB88-vdW": 323.0}, {"member": "[RhCl(CO)2]2", "note": "The precursor's carbon has no sink in the model's main runs, so any that stays shuts the face, and limits the growth by assumption. A lack of deposition by the precursor alone, or a window's upper end, is therefore no sign that it's stable. In the other limit, if its carbon can also become graphite with no barrier, which may be too easy, the precursor alone first goes on depositing at 250 °C in rev-vdW-DF2. Only bare C atoms and chains become graphite, so any other fragments can jam the face, and delay that by over 100 K. RhCl3 (which is assumed to be as volatile as RhI3) leaves as fast as its vapour pressure in the model allows at 475 to 650 °C in rev-vdW-DF2; 550 to 650 °C in r²SCAN+rVV10; 525 to 650 °C in optB88-vdW. That rate is an upper bound, and the pressure can be several powers of ten off, so any etching, onset or end of growth there is unsure.", "rev-vdW-DF2": 523.0, "r²SCAN+rVV10": 573.0, "optB88-vdW": 523.0, "RPBE": 423.0}, {"member": "[RhCl(PF3)2]2", "note": "RhCl3 (which is assumed to be as volatile as RhI3) leaves as fast as its vapour pressure in the model allows at 550 to 625 °C in r²SCAN+rVV10; 525 °C in optB88-vdW. That rate is an upper bound, and the pressure can be several powers of ten off, so any etching, onset or end of growth there is unsure.", "rev-vdW-DF2": 648.0, "r²SCAN+rVV10": 698.0, "optB88-vdW": 623.0, "RPBE": 548.0}], "agreement": {"margin": 25.0, "all methods but RPBE": {"on_each_member's_sign": {"agree": 11, "disagree": 0}, "on_each_pair's_order": {"agree": 42, "disagree": 0, "too_close_to_tell": 13}}, "all methods": {"on_each_member's_sign": {"agree": 11, "disagree": 0}, "on_each_pair's_order": {"agree": 35, "disagree": 7, "too_close_to_tell": 13}}, "rev-vdW-DF2 against optB88-vdW": {"on_each_member's_sign": {"agree": 11, "disagree": 0}, "on_each_pair's_order": {"agree": 43, "disagree": 0, "too_close_to_tell": 12}, "mean_difference": 31.8, "mean_absolute_difference_as_percent_of_the_mean_size": 6.0, "mean_absolute_difference_in_changes_between_members_as_percent_of_their_mean_size": 24.7}, "r²SCAN+rVV10 against optB88-vdW": {"on_each_member's_sign": {"agree": 11, "disagree": 0}, "on_each_pair's_order": {"agree": 44, "disagree": 0, "too_close_to_tell": 11}, "mean_difference": 61.4, "mean_absolute_difference_as_percent_of_the_mean_size": 11.5, "mean_absolute_difference_in_changes_between_members_as_percent_of_their_mean_size": 30.3}, "RPBE against optB88-vdW": {"on_each_member's_sign": {"agree": 7, "disagree": 0}, "on_each_pair's_order": {"agree": 9, "disagree": 7, "too_close_to_tell": 5}, "mean_difference": -111.0, "mean_absolute_difference_as_percent_of_the_mean_size": 21.0, "mean_absolute_difference_in_changes_between_members_as_percent_of_their_mean_size": 98.2}}}, {"quantity": "the lowest temperature at which one dose of the precursor by itself leaves a C atom a nm² in broken ligands, in K", "methods_and_checks": ["Our own mean-field simulations of thermal ALD on one face of the film, every 25 °C from 50 to 650 °C, with rate constants from plane-wave DFT: rev-vdW-DF2's structures and vibrations, and each functional's single points. Doses are 10 Pa of the precursor for 2 s and 100 Pa of each co-reactant for 10 s. optB88-vdW is close kin to rev-vdW-DF2, and RPBE has no dispersion, which can give a molecule a false barrier to landing. The model has only the film's own surface and buries free carbon only where a quantity says so, so it can miss the decomposition that ends a real window. It assumes that by-products never return, so that an uphill cycle can run, that a dose of Si or B limits itself, and that just one layer of a compound film can react in a cycle, and mixes freely. It also assumes that H and a co-reactant's own species don't crowd the precursor's, though in DFT's layers they do. Many windows rest on that, so a note gives rev-vdW-DF2's value with shared crowding where it differs. Each cycle has its own list of steps, whose choice can change a carbon-bearing precursor's growth hundreds of times, and decide whether there is any. A full layer can jam, since a step's products need their whole size in it, which can give a false lack of growth. Growth can be very sensitive to those sizes: making one residue 7% smaller cut one cycle's a hundredfold, and giving fragments that differ only in H their own sizes, in place of one, moved some onsets by over 200 K, in several functionals alike. Growth counts as the film's where it's near its composition, the precursor doesn't go on depositing with its residues, and no one foreign solid stays favoured, with over one atom a nm² of its foreign elements on the face, through all the doses (in unlimited growth, the precursor's) of the last cycle, or of most of the last ones where they swing. One usually is after some dose, so a real film may be impure. Growth doesn't count as self-limited where a longer dose of the precursor, or of a co-reactant with Al or Zn, was found to raise the deposit steeply, to several layers. All four functionals put every checked deposition from a halide, a carbonyl or RuO4 too far uphill, by about half of its enthalpy's mean size, so a lack of growth, or etching, may be false even where they agree. This model missed our pass mark against published processes (70% of each outcome right, and temperatures within 50 K, better than guessing their median and 75% in order). So did an earlier version, whose cases guided its changes. It ran at its own doses, on flat faces, and is fitted to no case, but wasn't built blind to any. Growth counted, self-limited or not, at any temperature that the paper tried, unless one foreign solid stayed favoured. The figures are rev-vdW-DF2's. Its new cases are too few for a pass. Of 6 processes that grew the metal, it grew it in 3, but all of those are just old cases with one more dose. In 6 that grew an oxide or a nitride, it grew no metal, but nothing else either. For 7 precursors, its temperatures of decomposition were a mean 219 K from the published ones (42% of the absolute temperature; +162 K with its sign), or 120 K (23%; +40 K) if their carbon can become graphite, against 85 K for guessing their median. Many of the published ones are only upper bounds, and one is disputed. On the old cases, which are no test of the changes, it grew the metal in 19 of the 24 that did (RPBE in 4, and rev-vdW-DF2 in 2 if every adsorbate crowds every other), and wrongly in 3 of the 11 that didn't. It was off by 78 K (16%; +58 K) in 18 lowest reported temperatures of growth, against 47 K for guessing, and by 267 K (50%; +255 K) in 8 of decomposition, or 126 K (24%; +37 K) with graphite, against 86 K. Temperatures outside 50 to 650 °C count as those ends, and without graphite 9 of the 15 precursors didn't decompose below 650 °C. Most of the processes that grew the metal burn the ligands of Ru, Rh or Ir, and none confirms the model's growth from a chloride, or of a silicide or an aluminide. The model also missed our pass mark on published processes for Co, Cu, Ni, Pt, W and four nitrides, with no silicide or aluminide among them. They were listed beforehand, but the model was then changed after runs on closely related cycles, and a few weren't calculated. In rev-vdW-DF2 it grew the metal in 13 of 15 that did (7 if every adsorbate crowds every other, and 4 in RPBE), though two of those were only a Cu precursor's own decomposition. The count stayed at 13 until more of nitrogen's steps were added, which made it 14, but that came after these results had been seen, so the gain is no test. It grew the metal in just 2 of 12 more that had been set aside as poorer tests. It grew a conducting nitride in 2 of 10 that did, and only from 450 °C. Of 28 that gave an oxide, another nitride or nothing, it wrongly grew the conductor in 11 (4 with that crowding), and nothing in 14. With O₂ or O₃ as the only co-reactant, all 12 processes of Co, Cu, Ni and W really gave oxides, but it gave the metal in 7. It was off by a mean 122 K (23% of the absolute temperature; +89 K with its sign) in 11 lowest reported temperatures of growth, most of all on the nitrides, against 79 K for guessing their median. In 11 temperatures of decomposition, many only bounds and none on Cu or Ni, it was off by 264 K (51%; +264 K), or 135 K (26%; +84 K) with graphite, against 66 K. Those figures count as 650 °C the 2 that didn't grow below that, and the 7 that didn't decompose (1 with graphite)."], "members": [{"member": "Rh(C2H4)2(acac)", "note": "None up to 923 K in RPBE. Perhaps lower in rev-vdW-DF2, r²SCAN+rVV10 and optB88-vdW. The precursor's carbon has no sink in the model's main runs, so any that stays shuts the face, and limits the growth by assumption. A lack of deposition by the precursor alone, or a window's upper end, is therefore no sign that it's stable. Only bare C atoms and chains become graphite, so any other fragments can jam the face, and delay that by over 100 K.", "rev-vdW-DF2": 323.0, "r²SCAN+rVV10": 323.0, "optB88-vdW": 323.0}, {"member": "Rh(C2H4)2Cp", "note": "None up to 923 K in RPBE. Perhaps lower in rev-vdW-DF2, r²SCAN+rVV10 and optB88-vdW. The precursor's carbon has no sink in the model's main runs, so any that stays shuts the face, and limits the growth by assumption. A lack of deposition by the precursor alone, or a window's upper end, is therefore no sign that it's stable. In the other limit, if its carbon can also become graphite with no barrier, which may be too easy, the precursor alone first goes on depositing at 350 °C in rev-vdW-DF2. Only bare C atoms and chains become graphite, so any other fragments can jam the face, and delay that by over 100 K.", "rev-vdW-DF2": 323.0, "r²SCAN+rVV10": 323.0, "optB88-vdW": 323.0}, {"member": "Rh(CH2CHCH2)(CO)2", "note": "Perhaps lower in rev-vdW-DF2, r²SCAN+rVV10, optB88-vdW and RPBE. The precursor's carbon has no sink in the model's main runs, so any that stays shuts the face, and limits the growth by assumption. A lack of deposition by the precursor alone, or a window's upper end, is therefore no sign that it's stable. In the other limit, if its carbon can also become graphite with no barrier, which may be too easy, the precursor alone first goes on depositing at 200 °C in rev-vdW-DF2. Only bare C atoms and chains become graphite, so any other fragments can jam the face, and delay that by over 100 K.", "rev-vdW-DF2": 323.0, "r²SCAN+rVV10": 323.0, "optB88-vdW": 323.0, "RPBE": 323.0}, {"member": "Rh(CH2CHCH2)3", "note": "Perhaps lower in rev-vdW-DF2, r²SCAN+rVV10, optB88-vdW and RPBE. As the precursor lands, a ligand already lets go of much of its hold on the metal, so its binding includes that, and its first barriers aren't those of the whole molecule. Whether a search finds such a form is partly chance, and can make similar precursors' binding differ by over 2 eV. The precursor's carbon has no sink in the model's main runs, so any that stays shuts the face, and limits the growth by assumption. A lack of deposition by the precursor alone, or a window's upper end, is therefore no sign that it's stable. Only bare C atoms and chains become graphite, so any other fragments can jam the face, and delay that by over 100 K.", "rev-vdW-DF2": 323.0, "r²SCAN+rVV10": 323.0, "optB88-vdW": 323.0, "RPBE": 323.0}, {"member": "Rh(CH2CHCHCH2)Cp", "note": "Perhaps lower in rev-vdW-DF2, r²SCAN+rVV10, optB88-vdW and RPBE. As the precursor lands, a ligand already lets go of much of its hold on the metal, so its binding includes that, and its first barriers aren't those of the whole molecule. Whether a search finds such a form is partly chance, and can make similar precursors' binding differ by over 2 eV. The precursor's carbon has no sink in the model's main runs, so any that stays shuts the face, and limits the growth by assumption. A lack of deposition by the precursor alone, or a window's upper end, is therefore no sign that it's stable. In the other limit, if its carbon can also become graphite with no barrier, which may be too easy, the precursor alone first goes on depositing at 450 °C in rev-vdW-DF2. Only bare C atoms and chains become graphite, so any other fragments can jam the face, and delay that by over 100 K.", "rev-vdW-DF2": 323.0, "r²SCAN+rVV10": 323.0, "optB88-vdW": 323.0, "RPBE": 323.0}, {"member": "Rh(EtCp)(CO)2", "note": "Perhaps lower in rev-vdW-DF2, r²SCAN+rVV10, optB88-vdW and RPBE. The precursor's carbon has no sink in the model's main runs, so any that stays shuts the face, and limits the growth by assumption. A lack of deposition by the precursor alone, or a window's upper end, is therefore no sign that it's stable. In the other limit, if its carbon can also become graphite with no barrier, which may be too easy, the precursor alone first goes on depositing at 325 °C in rev-vdW-DF2. Only bare C atoms and chains become graphite, so any other fragments can jam the face, and delay that by over 100 K.", "rev-vdW-DF2": 323.0, "r²SCAN+rVV10": 323.0, "optB88-vdW": 323.0, "RPBE": 323.0}, {"member": "Rh(EtCp)(chd)", "note": "None up to 923 K in RPBE. Perhaps lower in rev-vdW-DF2, r²SCAN+rVV10 and optB88-vdW. The precursor's carbon has no sink in the model's main runs, so any that stays shuts the face, and limits the growth by assumption. A lack of deposition by the precursor alone, or a window's upper end, is therefore no sign that it's stable. In the other limit, if its carbon can also become graphite with no barrier, which may be too easy, the precursor alone first goes on depositing at 325 °C in rev-vdW-DF2. Only bare C atoms and chains become graphite, so any other fragments can jam the face, and delay that by over 100 K.", "rev-vdW-DF2": 323.0, "r²SCAN+rVV10": 323.0, "optB88-vdW": 323.0}, {"member": "Rh(EtCp)(cod)", "note": "None up to 923 K in RPBE. Perhaps lower in rev-vdW-DF2, r²SCAN+rVV10 and optB88-vdW. The precursor's carbon has no sink in the model's main runs, so any that stays shuts the face, and limits the growth by assumption. A lack of deposition by the precursor alone, or a window's upper end, is therefore no sign that it's stable. In the other limit, if its carbon can also become graphite with no barrier, which may be too easy, the precursor alone first goes on depositing at 325 °C in rev-vdW-DF2. Only bare C atoms and chains become graphite, so any other fragments can jam the face, and delay that by over 100 K.", "rev-vdW-DF2": 323.0, "r²SCAN+rVV10": 323.0, "optB88-vdW": 323.0}, {"member": "Rh(Me-amd)(CO)2", "note": "Perhaps lower in rev-vdW-DF2, r²SCAN+rVV10, optB88-vdW and RPBE. That run has only the shared steps, and may crowd the precursor's own O, N or Si differently, so either result may be false. The precursor's carbon has no sink in the model's main runs, so any that stays shuts the face, and limits the growth by assumption. A lack of deposition by the precursor alone, or a window's upper end, is therefore no sign that it's stable. In the other limit, if its carbon can also become graphite with no barrier, which may be too easy, the precursor alone first goes on depositing at 275 °C in rev-vdW-DF2. Only bare C atoms and chains become graphite, so any other fragments can jam the face, and delay that by over 100 K.", "rev-vdW-DF2": 323.0, "r²SCAN+rVV10": 323.0, "optB88-vdW": 323.0, "RPBE": 323.0}, {"member": "Rh(MeCp)(chd)", "note": "None up to 923 K in RPBE. Perhaps lower in rev-vdW-DF2, r²SCAN+rVV10 and optB88-vdW. The precursor's carbon has no sink in the model's main runs, so any that stays shuts the face, and limits the growth by assumption. A lack of deposition by the precursor alone, or a window's upper end, is therefore no sign that it's stable. In the other limit, if its carbon can also become graphite with no barrier, which may be too easy, the precursor alone first goes on depositing at 375 °C in rev-vdW-DF2. Only bare C atoms and chains become graphite, so any other fragments can jam the face, and delay that by over 100 K.", "rev-vdW-DF2": 323.0, "r²SCAN+rVV10": 323.0, "optB88-vdW": 323.0}, {"member": "Rh(acac)(CO)2", "note": "Perhaps lower in rev-vdW-DF2, r²SCAN+rVV10, optB88-vdW and RPBE. The precursor's carbon has no sink in the model's main runs, so any that stays shuts the face, and limits the growth by assumption. A lack of deposition by the precursor alone, or a window's upper end, is therefore no sign that it's stable. Only bare C atoms and chains become graphite, so any other fragments can jam the face, and delay that by over 100 K. Near or below the simulated amounts of CHC*, DFT's layers rebuild the face or react, so their saturation is unsure, and a real face may go on reacting.", "rev-vdW-DF2": 323.0, "r²SCAN+rVV10": 323.0, "optB88-vdW": 323.0, "RPBE": 323.0}, {"member": "Rh(acac)(cod)", "note": "None up to 923 K in RPBE. Perhaps lower in rev-vdW-DF2, r²SCAN+rVV10 and optB88-vdW. The precursor's carbon has no sink in the model's main runs, so any that stays shuts the face, and limits the growth by assumption. A lack of deposition by the precursor alone, or a window's upper end, is therefore no sign that it's stable. In the other limit, if its carbon can also become graphite with no barrier, which may be too easy, the precursor alone first goes on depositing at 375 °C in rev-vdW-DF2. Only bare C atoms and chains become graphite, so any other fragments can jam the face, and delay that by over 100 K.", "rev-vdW-DF2": 323.0, "r²SCAN+rVV10": 323.0, "optB88-vdW": 323.0}, {"member": "Rh(acac)3", "note": "None up to 923 K in RPBE. Perhaps lower in rev-vdW-DF2, r²SCAN+rVV10 and optB88-vdW. The precursor's carbon has no sink in the model's main runs, so any that stays shuts the face, and limits the growth by assumption. A lack of deposition by the precursor alone, or a window's upper end, is therefore no sign that it's stable. In the other limit, if its carbon can also become graphite with no barrier, which may be too easy, the precursor alone first goes on depositing at 225 °C in rev-vdW-DF2. Only bare C atoms and chains become graphite, so any other fragments can jam the face, and delay that by over 100 K.", "rev-vdW-DF2": 323.0, "r²SCAN+rVV10": 323.0, "optB88-vdW": 323.0}, {"member": "Rh(cod)Cp", "note": "None up to 923 K in RPBE. Perhaps lower in rev-vdW-DF2, r²SCAN+rVV10 and optB88-vdW. The precursor's carbon has no sink in the model's main runs, so any that stays shuts the face, and limits the growth by assumption. A lack of deposition by the precursor alone, or a window's upper end, is therefore no sign that it's stable. In the other limit, if its carbon can also become graphite with no barrier, which may be too easy, the precursor alone first goes on depositing at 375 °C in rev-vdW-DF2. Only bare C atoms and chains become graphite, so any other fragments can jam the face, and delay that by over 100 K.", "rev-vdW-DF2": 323.0, "r²SCAN+rVV10": 323.0, "optB88-vdW": 323.0}, {"member": "Rh(hfac)(CO)2", "note": "Perhaps lower in rev-vdW-DF2 and optB88-vdW. The precursor's carbon has no sink in the model's main runs, so any that stays shuts the face, and limits the growth by assumption. A lack of deposition by the precursor alone, or a window's upper end, is therefore no sign that it's stable. In the other limit, if its carbon can also become graphite with no barrier, which may be too easy, the precursor alone still stops up to 650 °C in rev-vdW-DF2. Other residues, or fragments that don't reach bare C, can still shut the face, so that is no sign of stability either.", "rev-vdW-DF2": 323.0, "r²SCAN+rVV10": 348.0, "optB88-vdW": 323.0, "RPBE": 498.0}, {"member": "RhCp(CO)2", "note": "With shared crowding, 373 K. The precursor's carbon has no sink in the model's main runs, so any that stays shuts the face, and limits the growth by assumption. A lack of deposition by the precursor alone, or a window's upper end, is therefore no sign that it's stable. In the other limit, if its carbon can also become graphite with no barrier, which may be too easy, the precursor alone first goes on depositing at 400 °C in rev-vdW-DF2. Only bare C atoms and chains become graphite, so any other fragments can jam the face, and delay that by over 100 K.", "rev-vdW-DF2": 348.0, "r²SCAN+rVV10": 348.0, "optB88-vdW": 373.0, "RPBE": 373.0}, {"member": "RhH(CO)4", "note": "None up to 923 K in rev-vdW-DF2, r²SCAN+rVV10, optB88-vdW and RPBE. The precursor's carbon has no sink in the model's main runs, so any that stays shuts the face, and limits the growth by assumption. A lack of deposition by the precursor alone, or a window's upper end, is therefore no sign that it's stable. In the other limit, if its carbon can also become graphite with no barrier, which may be too easy, the precursor alone first goes on depositing at 75 °C in rev-vdW-DF2. Only bare C atoms and chains become graphite, so any other fragments can jam the face, and delay that by over 100 K."}, {"member": "[RhCl(CO)2]2", "note": "None up to 923 K in rev-vdW-DF2, r²SCAN+rVV10, optB88-vdW and RPBE. The precursor's carbon has no sink in the model's main runs, so any that stays shuts the face, and limits the growth by assumption. A lack of deposition by the precursor alone, or a window's upper end, is therefore no sign that it's stable. In the other limit, if its carbon can also become graphite with no barrier, which may be too easy, the precursor alone first goes on depositing at 250 °C in rev-vdW-DF2. Only bare C atoms and chains become graphite, so any other fragments can jam the face, and delay that by over 100 K. RhCl3 (which is assumed to be as volatile as RhI3) leaves as fast as its vapour pressure in the model allows at 475 to 650 °C in rev-vdW-DF2; 550 to 650 °C in r²SCAN+rVV10; 525 to 650 °C in optB88-vdW. That rate is an upper bound, and the pressure can be several powers of ten off, so any etching, onset or end of growth there is unsure."}], "agreement": {"margin": 25.0, "all methods but RPBE": {"on_each_member's_sign": {"agree": 16, "disagree": 0}, "on_each_pair's_order": {"agree": 0, "disagree": 0, "too_close_to_tell": 120}}, "all methods": {"on_each_member's_sign": {"agree": 16, "disagree": 0}, "on_each_pair's_order": {"agree": 0, "disagree": 1, "too_close_to_tell": 119}}, "r²SCAN+rVV10 against rev-vdW-DF2": {"on_each_member's_sign": {"agree": 16, "disagree": 0}, "on_each_pair's_order": {"agree": 0, "disagree": 0, "too_close_to_tell": 120}, "mean_difference": 1.56, "mean_absolute_difference_as_percent_of_the_mean_size": 0.5, "mean_absolute_difference_in_changes_between_members_as_percent_of_their_mean_size": null}, "optB88-vdW against rev-vdW-DF2": {"on_each_member's_sign": {"agree": 16, "disagree": 0}, "on_each_pair's_order": {"agree": 0, "disagree": 0, "too_close_to_tell": 120}, "mean_difference": 1.56, "mean_absolute_difference_as_percent_of_the_mean_size": 0.5, "mean_absolute_difference_in_changes_between_members_as_percent_of_their_mean_size": null}, "RPBE against rev-vdW-DF2": {"on_each_member's_sign": {"agree": 8, "disagree": 0}, "on_each_pair's_order": {"agree": 0, "disagree": 0, "too_close_to_tell": 28}, "mean_difference": 25.0, "mean_absolute_difference_as_percent_of_the_mean_size": 7.7, "mean_absolute_difference_in_changes_between_members_as_percent_of_their_mean_size": null}}}, {"quantity": "the lowest temperature at which the precursor by itself goes on depositing if its carbon can also become graphite with no barrier, in K", "methods_and_checks": ["Our own mean-field simulations of thermal ALD on one face of the film, every 25 °C from 50 to 650 °C, with rate constants from plane-wave DFT: rev-vdW-DF2's structures and vibrations, and each functional's single points. Doses are 10 Pa of the precursor for 2 s and 100 Pa of each co-reactant for 10 s. optB88-vdW is close kin to rev-vdW-DF2, and RPBE has no dispersion, which can give a molecule a false barrier to landing. The model has only the film's own surface and buries free carbon only where a quantity says so, so it can miss the decomposition that ends a real window. It assumes that by-products never return, so that an uphill cycle can run, that a dose of Si or B limits itself, and that just one layer of a compound film can react in a cycle, and mixes freely. It also assumes that H and a co-reactant's own species don't crowd the precursor's, though in DFT's layers they do. Many windows rest on that, so a note gives rev-vdW-DF2's value with shared crowding where it differs. Each cycle has its own list of steps, whose choice can change a carbon-bearing precursor's growth hundreds of times, and decide whether there is any. A full layer can jam, since a step's products need their whole size in it, which can give a false lack of growth. Growth can be very sensitive to those sizes: making one residue 7% smaller cut one cycle's a hundredfold, and giving fragments that differ only in H their own sizes, in place of one, moved some onsets by over 200 K, in several functionals alike. Growth counts as the film's where it's near its composition, the precursor doesn't go on depositing with its residues, and no one foreign solid stays favoured, with over one atom a nm² of its foreign elements on the face, through all the doses (in unlimited growth, the precursor's) of the last cycle, or of most of the last ones where they swing. One usually is after some dose, so a real film may be impure. Growth doesn't count as self-limited where a longer dose of the precursor, or of a co-reactant with Al or Zn, was found to raise the deposit steeply, to several layers. All four functionals put every checked deposition from a halide, a carbonyl or RuO4 too far uphill, by about half of its enthalpy's mean size, so a lack of growth, or etching, may be false even where they agree. This model missed our pass mark against published processes (70% of each outcome right, and temperatures within 50 K, better than guessing their median and 75% in order). So did an earlier version, whose cases guided its changes. It ran at its own doses, on flat faces, and is fitted to no case, but wasn't built blind to any. Growth counted, self-limited or not, at any temperature that the paper tried, unless one foreign solid stayed favoured. The figures are rev-vdW-DF2's. Its new cases are too few for a pass. Of 6 processes that grew the metal, it grew it in 3, but all of those are just old cases with one more dose. In 6 that grew an oxide or a nitride, it grew no metal, but nothing else either. For 7 precursors, its temperatures of decomposition were a mean 219 K from the published ones (42% of the absolute temperature; +162 K with its sign), or 120 K (23%; +40 K) if their carbon can become graphite, against 85 K for guessing their median. Many of the published ones are only upper bounds, and one is disputed. On the old cases, which are no test of the changes, it grew the metal in 19 of the 24 that did (RPBE in 4, and rev-vdW-DF2 in 2 if every adsorbate crowds every other), and wrongly in 3 of the 11 that didn't. It was off by 78 K (16%; +58 K) in 18 lowest reported temperatures of growth, against 47 K for guessing, and by 267 K (50%; +255 K) in 8 of decomposition, or 126 K (24%; +37 K) with graphite, against 86 K. Temperatures outside 50 to 650 °C count as those ends, and without graphite 9 of the 15 precursors didn't decompose below 650 °C. Most of the processes that grew the metal burn the ligands of Ru, Rh or Ir, and none confirms the model's growth from a chloride, or of a silicide or an aluminide. The model also missed our pass mark on published processes for Co, Cu, Ni, Pt, W and four nitrides, with no silicide or aluminide among them. They were listed beforehand, but the model was then changed after runs on closely related cycles, and a few weren't calculated. In rev-vdW-DF2 it grew the metal in 13 of 15 that did (7 if every adsorbate crowds every other, and 4 in RPBE), though two of those were only a Cu precursor's own decomposition. The count stayed at 13 until more of nitrogen's steps were added, which made it 14, but that came after these results had been seen, so the gain is no test. It grew the metal in just 2 of 12 more that had been set aside as poorer tests. It grew a conducting nitride in 2 of 10 that did, and only from 450 °C. Of 28 that gave an oxide, another nitride or nothing, it wrongly grew the conductor in 11 (4 with that crowding), and nothing in 14. With O₂ or O₃ as the only co-reactant, all 12 processes of Co, Cu, Ni and W really gave oxides, but it gave the metal in 7. It was off by a mean 122 K (23% of the absolute temperature; +89 K with its sign) in 11 lowest reported temperatures of growth, most of all on the nitrides, against 79 K for guessing their median. In 11 temperatures of decomposition, many only bounds and none on Cu or Ni, it was off by 264 K (51%; +264 K), or 135 K (26%; +84 K) with graphite, against 66 K. Those figures count as 650 °C the 2 that didn't grow below that, and the 7 that didn't decompose (1 with graphite)."], "members": [{"member": "Rh(C2H4)2(acac)", "note": "No temperature can be given in RPBE. The precursor's carbon has no sink in the model's main runs, so any that stays shuts the face, and limits the growth by assumption. A lack of deposition by the precursor alone, or a window's upper end, is therefore no sign that it's stable. Only bare C atoms and chains become graphite, so any other fragments can jam the face, and delay that by over 100 K.", "rev-vdW-DF2": 423.0, "r²SCAN+rVV10": 448.0, "optB88-vdW": 423.0}, {"member": "Rh(C2H4)2Cp", "note": "No temperature can be given in RPBE. The precursor's carbon has no sink in the model's main runs, so any that stays shuts the face, and limits the growth by assumption. A lack of deposition by the precursor alone, or a window's upper end, is therefore no sign that it's stable. In the other limit, if its carbon can also become graphite with no barrier, which may be too easy, the precursor alone first goes on depositing at 350 °C in rev-vdW-DF2. Only bare C atoms and chains become graphite, so any other fragments can jam the face, and delay that by over 100 K.", "rev-vdW-DF2": 623.0, "r²SCAN+rVV10": 648.0, "optB88-vdW": 648.0}, {"member": "Rh(CH2CHCH2)(CO)2", "note": "The precursor's carbon has no sink in the model's main runs, so any that stays shuts the face, and limits the growth by assumption. A lack of deposition by the precursor alone, or a window's upper end, is therefore no sign that it's stable. In the other limit, if its carbon can also become graphite with no barrier, which may be too easy, the precursor alone first goes on depositing at 200 °C in rev-vdW-DF2. Only bare C atoms and chains become graphite, so any other fragments can jam the face, and delay that by over 100 K.", "rev-vdW-DF2": 473.0, "r²SCAN+rVV10": 498.0, "optB88-vdW": 448.0, "RPBE": 448.0}, {"member": "Rh(CH2CHCH2)3", "note": "As the precursor lands, a ligand already lets go of much of its hold on the metal, so its binding includes that, and its first barriers aren't those of the whole molecule. Whether a search finds such a form is partly chance, and can make similar precursors' binding differ by over 2 eV. The precursor's carbon has no sink in the model's main runs, so any that stays shuts the face, and limits the growth by assumption. A lack of deposition by the precursor alone, or a window's upper end, is therefore no sign that it's stable. Only bare C atoms and chains become graphite, so any other fragments can jam the face, and delay that by over 100 K.", "rev-vdW-DF2": 448.0, "r²SCAN+rVV10": 473.0, "optB88-vdW": 448.0, "RPBE": 423.0}, {"member": "Rh(CH2CHCHCH2)Cp", "note": "As the precursor lands, a ligand already lets go of much of its hold on the metal, so its binding includes that, and its first barriers aren't those of the whole molecule. Whether a search finds such a form is partly chance, and can make similar precursors' binding differ by over 2 eV. The precursor's carbon has no sink in the model's main runs, so any that stays shuts the face, and limits the growth by assumption. A lack of deposition by the precursor alone, or a window's upper end, is therefore no sign that it's stable. In the other limit, if its carbon can also become graphite with no barrier, which may be too easy, the precursor alone first goes on depositing at 450 °C in rev-vdW-DF2. Only bare C atoms and chains become graphite, so any other fragments can jam the face, and delay that by over 100 K.", "rev-vdW-DF2": 723.0, "r²SCAN+rVV10": 773.0, "optB88-vdW": 723.0, "RPBE": 648.0}, {"member": "Rh(EtCp)(CO)2", "note": "With shared crowding, 498 K. The precursor's carbon has no sink in the model's main runs, so any that stays shuts the face, and limits the growth by assumption. A lack of deposition by the precursor alone, or a window's upper end, is therefore no sign that it's stable. In the other limit, if its carbon can also become graphite with no barrier, which may be too easy, the precursor alone first goes on depositing at 325 °C in rev-vdW-DF2. Only bare C atoms and chains become graphite, so any other fragments can jam the face, and delay that by over 100 K.", "rev-vdW-DF2": 598.0, "r²SCAN+rVV10": 648.0, "optB88-vdW": 498.0, "RPBE": 348.0}, {"member": "Rh(EtCp)(chd)", "note": "No temperature can be given in RPBE. The precursor's carbon has no sink in the model's main runs, so any that stays shuts the face, and limits the growth by assumption. A lack of deposition by the precursor alone, or a window's upper end, is therefore no sign that it's stable. In the other limit, if its carbon can also become graphite with no barrier, which may be too easy, the precursor alone first goes on depositing at 325 °C in rev-vdW-DF2. Only bare C atoms and chains become graphite, so any other fragments can jam the face, and delay that by over 100 K.", "rev-vdW-DF2": 598.0, "r²SCAN+rVV10": 623.0, "optB88-vdW": 598.0}, {"member": "Rh(EtCp)(cod)", "note": "No temperature can be given in RPBE. The precursor's carbon has no sink in the model's main runs, so any that stays shuts the face, and limits the growth by assumption. A lack of deposition by the precursor alone, or a window's upper end, is therefore no sign that it's stable. In the other limit, if its carbon can also become graphite with no barrier, which may be too easy, the precursor alone first goes on depositing at 325 °C in rev-vdW-DF2. Only bare C atoms and chains become graphite, so any other fragments can jam the face, and delay that by over 100 K.", "rev-vdW-DF2": 598.0, "r²SCAN+rVV10": 623.0, "optB88-vdW": 623.0}, {"member": "Rh(Me-amd)(CO)2", "note": "That run has only the shared steps, and may crowd the precursor's own O, N or Si differently, so either result may be false. The precursor's carbon has no sink in the model's main runs, so any that stays shuts the face, and limits the growth by assumption. A lack of deposition by the precursor alone, or a window's upper end, is therefore no sign that it's stable. In the other limit, if its carbon can also become graphite with no barrier, which may be too easy, the precursor alone first goes on depositing at 275 °C in rev-vdW-DF2. Only bare C atoms and chains become graphite, so any other fragments can jam the face, and delay that by over 100 K.", "rev-vdW-DF2": 548.0, "r²SCAN+rVV10": 573.0, "optB88-vdW": 548.0, "RPBE": 373.0}, {"member": "Rh(MeCp)(chd)", "note": "No temperature can be given in RPBE. The precursor's carbon has no sink in the model's main runs, so any that stays shuts the face, and limits the growth by assumption. A lack of deposition by the precursor alone, or a window's upper end, is therefore no sign that it's stable. In the other limit, if its carbon can also become graphite with no barrier, which may be too easy, the precursor alone first goes on depositing at 375 °C in rev-vdW-DF2. Only bare C atoms and chains become graphite, so any other fragments can jam the face, and delay that by over 100 K.", "rev-vdW-DF2": 648.0, "r²SCAN+rVV10": 673.0, "optB88-vdW": 648.0}, {"member": "Rh(acac)(CO)2", "note": "The precursor's carbon has no sink in the model's main runs, so any that stays shuts the face, and limits the growth by assumption. A lack of deposition by the precursor alone, or a window's upper end, is therefore no sign that it's stable. Only bare C atoms and chains become graphite, so any other fragments can jam the face, and delay that by over 100 K. Near or below the simulated amounts of CHC*, DFT's layers rebuild the face or react, so their saturation is unsure, and a real face may go on reacting.", "rev-vdW-DF2": 423.0, "r²SCAN+rVV10": 448.0, "optB88-vdW": 423.0, "RPBE": 423.0}, {"member": "Rh(acac)(cod)", "note": "No temperature can be given in RPBE. The precursor's carbon has no sink in the model's main runs, so any that stays shuts the face, and limits the growth by assumption. A lack of deposition by the precursor alone, or a window's upper end, is therefore no sign that it's stable. In the other limit, if its carbon can also become graphite with no barrier, which may be too easy, the precursor alone first goes on depositing at 375 °C in rev-vdW-DF2. Only bare C atoms and chains become graphite, so any other fragments can jam the face, and delay that by over 100 K.", "rev-vdW-DF2": 648.0, "r²SCAN+rVV10": 673.0, "optB88-vdW": 723.0}, {"member": "Rh(acac)3", "note": "No temperature can be given in RPBE. The precursor's carbon has no sink in the model's main runs, so any that stays shuts the face, and limits the growth by assumption. A lack of deposition by the precursor alone, or a window's upper end, is therefore no sign that it's stable. In the other limit, if its carbon can also become graphite with no barrier, which may be too easy, the precursor alone first goes on depositing at 225 °C in rev-vdW-DF2. Only bare C atoms and chains become graphite, so any other fragments can jam the face, and delay that by over 100 K.", "rev-vdW-DF2": 498.0, "r²SCAN+rVV10": 498.0, "optB88-vdW": 473.0}, {"member": "Rh(cod)Cp", "note": "No temperature can be given in RPBE. The precursor's carbon has no sink in the model's main runs, so any that stays shuts the face, and limits the growth by assumption. A lack of deposition by the precursor alone, or a window's upper end, is therefore no sign that it's stable. In the other limit, if its carbon can also become graphite with no barrier, which may be too easy, the precursor alone first goes on depositing at 375 °C in rev-vdW-DF2. Only bare C atoms and chains become graphite, so any other fragments can jam the face, and delay that by over 100 K.", "rev-vdW-DF2": 648.0, "r²SCAN+rVV10": 673.0, "optB88-vdW": 673.0}, {"member": "Rh(hfac)(CO)2", "note": "No temperature can be given in rev-vdW-DF2, r²SCAN+rVV10, optB88-vdW and RPBE. The precursor's carbon has no sink in the model's main runs, so any that stays shuts the face, and limits the growth by assumption. A lack of deposition by the precursor alone, or a window's upper end, is therefore no sign that it's stable. In the other limit, if its carbon can also become graphite with no barrier, which may be too easy, the precursor alone still stops up to 650 °C in rev-vdW-DF2. Other residues, or fragments that don't reach bare C, can still shut the face, so that is no sign of stability either."}, {"member": "RhCp(CO)2", "note": "The precursor's carbon has no sink in the model's main runs, so any that stays shuts the face, and limits the growth by assumption. A lack of deposition by the precursor alone, or a window's upper end, is therefore no sign that it's stable. In the other limit, if its carbon can also become graphite with no barrier, which may be too easy, the precursor alone first goes on depositing at 400 °C in rev-vdW-DF2. Only bare C atoms and chains become graphite, so any other fragments can jam the face, and delay that by over 100 K.", "rev-vdW-DF2": 673.0, "r²SCAN+rVV10": 673.0, "optB88-vdW": 673.0, "RPBE": 598.0}, {"member": "RhH(CO)4", "note": "Perhaps lower in optB88-vdW and RPBE. The precursor's carbon has no sink in the model's main runs, so any that stays shuts the face, and limits the growth by assumption. A lack of deposition by the precursor alone, or a window's upper end, is therefore no sign that it's stable. In the other limit, if its carbon can also become graphite with no barrier, which may be too easy, the precursor alone first goes on depositing at 75 °C in rev-vdW-DF2. Only bare C atoms and chains become graphite, so any other fragments can jam the face, and delay that by over 100 K.", "rev-vdW-DF2": 348.0, "r²SCAN+rVV10": 373.0, "optB88-vdW": 323.0, "RPBE": 323.0}, {"member": "[RhCl(CO)2]2", "note": "The precursor's carbon has no sink in the model's main runs, so any that stays shuts the face, and limits the growth by assumption. A lack of deposition by the precursor alone, or a window's upper end, is therefore no sign that it's stable. In the other limit, if its carbon can also become graphite with no barrier, which may be too easy, the precursor alone first goes on depositing at 250 °C in rev-vdW-DF2. Only bare C atoms and chains become graphite, so any other fragments can jam the face, and delay that by over 100 K. RhCl3 (which is assumed to be as volatile as RhI3) leaves as fast as its vapour pressure in the model allows at 475 to 650 °C in rev-vdW-DF2; 550 to 650 °C in r²SCAN+rVV10; 525 to 650 °C in optB88-vdW. That rate is an upper bound, and the pressure can be several powers of ten off, so any etching, onset or end of growth there is unsure.", "rev-vdW-DF2": 523.0, "r²SCAN+rVV10": 573.0, "optB88-vdW": 523.0, "RPBE": 423.0}], "agreement": {"margin": 25.0, "all methods but RPBE": {"on_each_member's_sign": {"agree": 17, "disagree": 0}, "on_each_pair's_order": {"agree": 101, "disagree": 1, "too_close_to_tell": 34}}, "all methods": {"on_each_member's_sign": {"agree": 17, "disagree": 0}, "on_each_pair's_order": {"agree": 91, "disagree": 8, "too_close_to_tell": 37}}, "r²SCAN+rVV10 against rev-vdW-DF2": {"on_each_member's_sign": {"agree": 17, "disagree": 0}, "on_each_pair's_order": {"agree": 108, "disagree": 0, "too_close_to_tell": 28}, "mean_difference": 26.5, "mean_absolute_difference_as_percent_of_the_mean_size": 4.8, "mean_absolute_difference_in_changes_between_members_as_percent_of_their_mean_size": 10.7}, "optB88-vdW against rev-vdW-DF2": {"on_each_member's_sign": {"agree": 17, "disagree": 0}, "on_each_pair's_order": {"agree": 105, "disagree": 1, "too_close_to_tell": 30}, "mean_difference": -1.47, "mean_absolute_difference_as_percent_of_the_mean_size": 3.4, "mean_absolute_difference_in_changes_between_members_as_percent_of_their_mean_size": 27.5}, "RPBE against rev-vdW-DF2": {"on_each_member's_sign": {"agree": 9, "disagree": 0}, "on_each_pair's_order": {"agree": 20, "disagree": 7, "too_close_to_tell": 9}, "mean_difference": -83.3, "mean_absolute_difference_as_percent_of_the_mean_size": 15.8, "mean_absolute_difference_in_changes_between_members_as_percent_of_their_mean_size": 62.9}}}, {"quantity": "the width of the film's window of self-limited growth up to 400 °C, in K (25 for each temperature in it)", "methods_and_checks": ["Our own mean-field simulations of thermal ALD on one face of the film, every 25 °C from 50 to 650 °C, with rate constants from plane-wave DFT: rev-vdW-DF2's structures and vibrations, and each functional's single points. Doses are 10 Pa of the precursor for 2 s and 100 Pa of each co-reactant for 10 s. optB88-vdW is close kin to rev-vdW-DF2, and RPBE has no dispersion, which can give a molecule a false barrier to landing. The model has only the film's own surface and buries free carbon only where a quantity says so, so it can miss the decomposition that ends a real window. It assumes that by-products never return, so that an uphill cycle can run, that a dose of Si or B limits itself, and that just one layer of a compound film can react in a cycle, and mixes freely. It also assumes that H and a co-reactant's own species don't crowd the precursor's, though in DFT's layers they do. Many windows rest on that, so a note gives rev-vdW-DF2's value with shared crowding where it differs. Each cycle has its own list of steps, whose choice can change a carbon-bearing precursor's growth hundreds of times, and decide whether there is any. A full layer can jam, since a step's products need their whole size in it, which can give a false lack of growth. Growth can be very sensitive to those sizes: making one residue 7% smaller cut one cycle's a hundredfold, and giving fragments that differ only in H their own sizes, in place of one, moved some onsets by over 200 K, in several functionals alike. Growth counts as the film's where it's near its composition, the precursor doesn't go on depositing with its residues, and no one foreign solid stays favoured, with over one atom a nm² of its foreign elements on the face, through all the doses (in unlimited growth, the precursor's) of the last cycle, or of most of the last ones where they swing. One usually is after some dose, so a real film may be impure. Growth doesn't count as self-limited where a longer dose of the precursor, or of a co-reactant with Al or Zn, was found to raise the deposit steeply, to several layers. All four functionals put every checked deposition from a halide, a carbonyl or RuO4 too far uphill, by about half of its enthalpy's mean size, so a lack of growth, or etching, may be false even where they agree. This model missed our pass mark against published processes (70% of each outcome right, and temperatures within 50 K, better than guessing their median and 75% in order). So did an earlier version, whose cases guided its changes. It ran at its own doses, on flat faces, and is fitted to no case, but wasn't built blind to any. Growth counted, self-limited or not, at any temperature that the paper tried, unless one foreign solid stayed favoured. The figures are rev-vdW-DF2's. Its new cases are too few for a pass. Of 6 processes that grew the metal, it grew it in 3, but all of those are just old cases with one more dose. In 6 that grew an oxide or a nitride, it grew no metal, but nothing else either. For 7 precursors, its temperatures of decomposition were a mean 219 K from the published ones (42% of the absolute temperature; +162 K with its sign), or 120 K (23%; +40 K) if their carbon can become graphite, against 85 K for guessing their median. Many of the published ones are only upper bounds, and one is disputed. On the old cases, which are no test of the changes, it grew the metal in 19 of the 24 that did (RPBE in 4, and rev-vdW-DF2 in 2 if every adsorbate crowds every other), and wrongly in 3 of the 11 that didn't. It was off by 78 K (16%; +58 K) in 18 lowest reported temperatures of growth, against 47 K for guessing, and by 267 K (50%; +255 K) in 8 of decomposition, or 126 K (24%; +37 K) with graphite, against 86 K. Temperatures outside 50 to 650 °C count as those ends, and without graphite 9 of the 15 precursors didn't decompose below 650 °C. Most of the processes that grew the metal burn the ligands of Ru, Rh or Ir, and none confirms the model's growth from a chloride, or of a silicide or an aluminide. The model also missed our pass mark on published processes for Co, Cu, Ni, Pt, W and four nitrides, with no silicide or aluminide among them. They were listed beforehand, but the model was then changed after runs on closely related cycles, and a few weren't calculated. In rev-vdW-DF2 it grew the metal in 13 of 15 that did (7 if every adsorbate crowds every other, and 4 in RPBE), though two of those were only a Cu precursor's own decomposition. The count stayed at 13 until more of nitrogen's steps were added, which made it 14, but that came after these results had been seen, so the gain is no test. It grew the metal in just 2 of 12 more that had been set aside as poorer tests. It grew a conducting nitride in 2 of 10 that did, and only from 450 °C. Of 28 that gave an oxide, another nitride or nothing, it wrongly grew the conductor in 11 (4 with that crowding), and nothing in 14. With O₂ or O₃ as the only co-reactant, all 12 processes of Co, Cu, Ni and W really gave oxides, but it gave the metal in 7. It was off by a mean 122 K (23% of the absolute temperature; +89 K with its sign) in 11 lowest reported temperatures of growth, most of all on the nitrides, against 79 K for guessing their median. In 11 temperatures of decomposition, many only bounds and none on Cu or Ni, it was off by 264 K (51%; +264 K), or 135 K (26%; +84 K) with graphite, against 66 K. Those figures count as 650 °C the 2 that didn't grow below that, and the 7 that didn't decompose (1 with graphite)."], "members": [{"member": "Rh(C2H4)2(acac)", "note": "The precursor's own deposition leaves 25 K of rev-vdW-DF2's window if its carbon can also become graphite with no barrier. At 275 °C rev-vdW-DF2 favours solid C after Rh(C2H4)2(acac), by 1.03 eV an atom; and C after CH3CH2I, by 1.04 eV an atom. The model keeps such atoms on top, for another dose to remove, so a real film may be less pure, or that solid. The precursor's carbon has no sink in the model's main runs, so any that stays shuts the face, and limits the growth by assumption. A lack of deposition by the precursor alone, or a window's upper end, is therefore no sign that it's stable. Only bare C atoms and chains become graphite, so any other fragments can jam the face, and delay that by over 100 K.", "rev-vdW-DF2": 275.0, "r²SCAN+rVV10": 250.0, "optB88-vdW": 250.0, "RPBE": 0.0}, {"member": "Rh(C2H4)2Cp", "note": "With shared crowding, 100 K. The precursor's own deposition leaves 75 K of rev-vdW-DF2's window if its carbon can also become graphite with no barrier. At 350 °C rev-vdW-DF2 favours solid C after Rh(C2H4)2Cp, by 0.92 eV an atom; and C after CH3CH2I, by 0.84 eV an atom. The model keeps such atoms on top, for another dose to remove, so a real film may be less pure, or that solid. The precursor's carbon has no sink in the model's main runs, so any that stays shuts the face, and limits the growth by assumption. A lack of deposition by the precursor alone, or a window's upper end, is therefore no sign that it's stable. In the other limit, if its carbon can also become graphite with no barrier, which may be too easy, the precursor alone first goes on depositing at 350 °C in rev-vdW-DF2. Only bare C atoms and chains become graphite, so any other fragments can jam the face, and delay that by over 100 K. At 200 °C in r²SCAN+rVV10 the cycles don't settle, but swing, and their mean is given. Such swings need the model's uniform layer, and may not be real.", "r²SCAN+rVV10": 225.0, "RPBE": 0.0}, {"member": "Rh(CH2CHCH2)(CO)2", "note": "The precursor's own deposition leaves 75 K of rev-vdW-DF2's window if its carbon can also become graphite with no barrier. At 200 °C rev-vdW-DF2 favours solid C after Rh(CH2CHCH2)(CO)2, by 1.19 eV an atom; and C after CH3CH2I, by 1.16 eV an atom. The model keeps such atoms on top, for another dose to remove, so a real film may be less pure, or that solid. The precursor's carbon has no sink in the model's main runs, so any that stays shuts the face, and limits the growth by assumption. A lack of deposition by the precursor alone, or a window's upper end, is therefore no sign that it's stable. In the other limit, if its carbon can also become graphite with no barrier, which may be too easy, the precursor alone first goes on depositing at 200 °C in rev-vdW-DF2. Only bare C atoms and chains become graphite, so any other fragments can jam the face, and delay that by over 100 K.", "RPBE": 25.0}, {"member": "Rh(CH2CHCH2)3", "note": "With shared crowding, 375 K. The precursor's own deposition leaves 75 K of rev-vdW-DF2's window if its carbon can also become graphite with no barrier. At 250 °C rev-vdW-DF2 favours solid C after Rh(CH2CHCH2)3, by 1.16 eV an atom; and C after CH3CH2I, by 1.11 eV an atom. The model keeps such atoms on top, for another dose to remove, so a real film may be less pure, or that solid. As the precursor lands, a ligand already lets go of much of its hold on the metal, so its binding includes that, and its first barriers aren't those of the whole molecule. Whether a search finds such a form is partly chance, and can make similar precursors' binding differ by over 2 eV. The precursor's carbon has no sink in the model's main runs, so any that stays shuts the face, and limits the growth by assumption. A lack of deposition by the precursor alone, or a window's upper end, is therefore no sign that it's stable. Only bare C atoms and chains become graphite, so any other fragments can jam the face, and delay that by over 100 K.", "rev-vdW-DF2": 325.0, "r²SCAN+rVV10": 375.0, "optB88-vdW": 225.0}, {"member": "Rh(CH2CHCHCH2)Cp", "note": "With shared crowding, 200 K. At 350 °C rev-vdW-DF2 favours solid C after Rh(CH2CHCHCH2)Cp, by 0.97 eV an atom; and C after CH3CH2I, by 0.99 eV an atom. The model keeps such atoms on top, for another dose to remove, so a real film may be less pure, or that solid. As the precursor lands, a ligand already lets go of much of its hold on the metal, so its binding includes that, and its first barriers aren't those of the whole molecule. Whether a search finds such a form is partly chance, and can make similar precursors' binding differ by over 2 eV. The precursor's carbon has no sink in the model's main runs, so any that stays shuts the face, and limits the growth by assumption. A lack of deposition by the precursor alone, or a window's upper end, is therefore no sign that it's stable. In the other limit, if its carbon can also become graphite with no barrier, which may be too easy, the precursor alone first goes on depositing at 450 °C in rev-vdW-DF2. Only bare C atoms and chains become graphite, so any other fragments can jam the face, and delay that by over 100 K. ", "optB88-vdW": 100.0}, {"member": "Rh(EtCp)(CO)2", "note": "With shared crowding, 75 K. The precursor's own deposition leaves 75 K of rev-vdW-DF2's window if its carbon can also become graphite with no barrier. At 350 °C rev-vdW-DF2 favours solid C after Rh(EtCp)(CO)2, by 0.94 eV an atom; and C after CH3CH2I, by 0.96 eV an atom. The model keeps such atoms on top, for another dose to remove, so a real film may be less pure, or that solid. The precursor's carbon has no sink in the model's main runs, so any that stays shuts the face, and limits the growth by assumption. A lack of deposition by the precursor alone, or a window's upper end, is therefore no sign that it's stable. In the other limit, if its carbon can also become graphite with no barrier, which may be too easy, the precursor alone first goes on depositing at 325 °C in rev-vdW-DF2. Only bare C atoms and chains become graphite, so any other fragments can jam the face, and delay that by over 100 K.", "r²SCAN+rVV10": 225.0, "RPBE": 0.0}, {"member": "Rh(EtCp)(chd)", "note": "The precursor's own deposition leaves 25 K of rev-vdW-DF2's window if its carbon can also become graphite with no barrier. At 350 °C rev-vdW-DF2 favours solid C after Rh(EtCp)(chd), by 0.81 eV an atom; and C after CH3CH2I, by 0.81 eV an atom. The model keeps such atoms on top, for another dose to remove, so a real film may be less pure, or that solid. The precursor's carbon has no sink in the model's main runs, so any that stays shuts the face, and limits the growth by assumption. A lack of deposition by the precursor alone, or a window's upper end, is therefore no sign that it's stable. In the other limit, if its carbon can also become graphite with no barrier, which may be too easy, the precursor alone first goes on depositing at 325 °C in rev-vdW-DF2. Only bare C atoms and chains become graphite, so any other fragments can jam the face, and delay that by over 100 K.", "RPBE": 0.0}, {"member": "Rh(EtCp)(cod)", "note": "With shared crowding, 25 K. The precursor's own deposition leaves 50 K of rev-vdW-DF2's window if its carbon can also become graphite with no barrier. At 375 °C rev-vdW-DF2 favours solid C after Rh(EtCp)(cod), by 0.82 eV an atom; and C after CH3CH2I, by 0.80 eV an atom. The model keeps such atoms on top, for another dose to remove, so a real film may be less pure, or that solid. The precursor's carbon has no sink in the model's main runs, so any that stays shuts the face, and limits the growth by assumption. A lack of deposition by the precursor alone, or a window's upper end, is therefore no sign that it's stable. In the other limit, if its carbon can also become graphite with no barrier, which may be too easy, the precursor alone first goes on depositing at 325 °C in rev-vdW-DF2. Only bare C atoms and chains become graphite, so any other fragments can jam the face, and delay that by over 100 K. At 250 °C in r²SCAN+rVV10; 250 °C in optB88-vdW the cycles don't settle, but swing, and their mean is given. Such swings need the model's uniform layer, and may not be real.", "rev-vdW-DF2": 100.0, "optB88-vdW": 75.0, "RPBE": 0.0}, {"member": "Rh(Me-amd)(CO)2", "note": "With shared crowding, 0 K. The precursor's own deposition leaves 0 K of rev-vdW-DF2's window if its carbon can also become graphite with no barrier. The model keeps such atoms on top, for another dose to remove, so a real film may be less pure, or that solid. That run has only the shared steps, and may crowd the precursor's own O, N or Si differently, so either result may be false. The precursor's carbon has no sink in the model's main runs, so any that stays shuts the face, and limits the growth by assumption. A lack of deposition by the precursor alone, or a window's upper end, is therefore no sign that it's stable. In the other limit, if its carbon can also become graphite with no barrier, which may be too easy, the precursor alone first goes on depositing at 275 °C in rev-vdW-DF2. Only bare C atoms and chains become graphite, so any other fragments can jam the face, and delay that by over 100 K. Only thresholds tell the two apart, so it may still rise in step with the dose.", "rev-vdW-DF2": 25.0, "r²SCAN+rVV10": 25.0, "optB88-vdW": 0.0}, {"member": "Rh(MeCp)(chd)", "note": "With shared crowding, 25 K. The precursor's own deposition leaves 0 K of rev-vdW-DF2's window if its carbon can also become graphite with no barrier. At 400 °C rev-vdW-DF2 favours solid C after Rh(MeCp)(chd), by 1.04 eV an atom; and C after CH3CH2I, by 0.95 eV an atom. The model keeps such atoms on top, for another dose to remove, so a real film may be less pure, or that solid. The precursor's carbon has no sink in the model's main runs, so any that stays shuts the face, and limits the growth by assumption. A lack of deposition by the precursor alone, or a window's upper end, is therefore no sign that it's stable. In the other limit, if its carbon can also become graphite with no barrier, which may be too easy, the precursor alone first goes on depositing at 375 °C in rev-vdW-DF2. Only bare C atoms and chains become graphite, so any other fragments can jam the face, and delay that by over 100 K.", "r²SCAN+rVV10": 100.0, "RPBE": 0.0}, {"member": "Rh(acac)(CO)2", "note": "With shared crowding, 75 K. The precursor's own deposition leaves 25 K of rev-vdW-DF2's window if its carbon can also become graphite with no barrier. At 225 °C rev-vdW-DF2 favours solid C after Rh(acac)(CO)2, by 1.14 eV an atom; and C after CH3CH2I, by 1.16 eV an atom. The model keeps such atoms on top, for another dose to remove, so a real film may be less pure, or that solid. The precursor's carbon has no sink in the model's main runs, so any that stays shuts the face, and limits the growth by assumption. A lack of deposition by the precursor alone, or a window's upper end, is therefore no sign that it's stable. Only bare C atoms and chains become graphite, so any other fragments can jam the face, and delay that by over 100 K. Near or below the simulated amounts of CHC*, DFT's layers rebuild the face or react, so their saturation is unsure, and a real face may go on reacting.", "RPBE": 0.0}, {"member": "Rh(acac)(cod)", "note": "With shared crowding, 25 K. The precursor's own deposition leaves 0 K of rev-vdW-DF2's window if its carbon can also become graphite with no barrier. At 400 °C rev-vdW-DF2 favours solid C after Rh(acac)(cod), by 0.93 eV an atom; and C after CH3CH2I, by 0.95 eV an atom. The model keeps such atoms on top, for another dose to remove, so a real film may be less pure, or that solid. The precursor's carbon has no sink in the model's main runs, so any that stays shuts the face, and limits the growth by assumption. A lack of deposition by the precursor alone, or a window's upper end, is therefore no sign that it's stable. In the other limit, if its carbon can also become graphite with no barrier, which may be too easy, the precursor alone first goes on depositing at 375 °C in rev-vdW-DF2. Only bare C atoms and chains become graphite, so any other fragments can jam the face, and delay that by over 100 K. At 225 to 250 °C in optB88-vdW the cycles don't settle, but swing, and their mean is given. Such swings need the model's uniform layer, and may not be real.", "optB88-vdW": 25.0, "RPBE": 0.0}, {"member": "Rh(acac)3", "note": "With shared crowding, 0 K. The precursor's own deposition leaves 25 K of rev-vdW-DF2's window if its carbon can also become graphite with no barrier. The model keeps such atoms on top, for another dose to remove, so a real film may be less pure, or that solid. The precursor's carbon has no sink in the model's main runs, so any that stays shuts the face, and limits the growth by assumption. A lack of deposition by the precursor alone, or a window's upper end, is therefore no sign that it's stable. In the other limit, if its carbon can also become graphite with no barrier, which may be too easy, the precursor alone first goes on depositing at 225 °C in rev-vdW-DF2. Only bare C atoms and chains become graphite, so any other fragments can jam the face, and delay that by over 100 K.", "rev-vdW-DF2": 225.0, "r²SCAN+rVV10": 200.0, "optB88-vdW": 250.0, "RPBE": 0.0}, {"member": "Rh(cod)Cp", "note": "With shared crowding, 75 K. The precursor's own deposition leaves 75 K of rev-vdW-DF2's window if its carbon can also become graphite with no barrier. At 350 °C rev-vdW-DF2 favours solid C after Rh(cod)Cp, by 1.00 eV an atom; and C after CH3CH2I, by 0.95 eV an atom. The model keeps such atoms on top, for another dose to remove, so a real film may be less pure, or that solid. The precursor's carbon has no sink in the model's main runs, so any that stays shuts the face, and limits the growth by assumption. A lack of deposition by the precursor alone, or a window's upper end, is therefore no sign that it's stable. In the other limit, if its carbon can also become graphite with no barrier, which may be too easy, the precursor alone first goes on depositing at 375 °C in rev-vdW-DF2. Only bare C atoms and chains become graphite, so any other fragments can jam the face, and delay that by over 100 K. Such swings need the model's uniform layer, and may not be real.", "r²SCAN+rVV10": 200.0, "optB88-vdW": 100.0, "RPBE": 0.0}, {"member": "Rh(hfac)(CO)2", "note": "With shared crowding, 75 K. The model keeps such atoms on top, for another dose to remove, so a real film may be less pure, or that solid. The precursor's carbon has no sink in the model's main runs, so any that stays shuts the face, and limits the growth by assumption. A lack of deposition by the precursor alone, or a window's upper end, is therefore no sign that it's stable. In the other limit, if its carbon can also become graphite with no barrier, which may be too easy, the precursor alone still stops up to 650 °C in rev-vdW-DF2. Other residues, or fragments that don't reach bare C, can still shut the face, so that is no sign of stability either. RhF3 leaves as fast as its vapour pressure in the model allows at 400 to 450 °C in rev-vdW-DF2; 500 to 600 °C in r²SCAN+rVV10; 450 to 500 °C in optB88-vdW. That rate is an upper bound, and the pressure can be several powers of ten off, so any etching, onset or end of growth there is unsure. Such swings need the model's uniform layer, and may not be real.", "rev-vdW-DF2": 250.0, "r²SCAN+rVV10": 250.0, "optB88-vdW": 250.0}, {"member": "RhCl3", "note": "In rev-vdW-DF2, if it is as volatile as RhI3, RhCl3's dose is over 10,000 times its vapour pressure at 50 to 575 °C, so it would probably just condense there. The model doesn't let it, so any growth there may be false.", "r²SCAN+rVV10": 200.0, "optB88-vdW": 200.0}, {"member": "RhCp(CO)2", "note": "With shared crowding, 100 K. At 350 °C rev-vdW-DF2 favours solid C after RhCp(CO)2, by 1.09 eV an atom; and C after CH3CH2I, by 1.07 eV an atom. The model keeps such atoms on top, for another dose to remove, so a real film may be less pure, or that solid. The precursor's carbon has no sink in the model's main runs, so any that stays shuts the face, and limits the growth by assumption. A lack of deposition by the precursor alone, or a window's upper end, is therefore no sign that it's stable. In the other limit, if its carbon can also become graphite with no barrier, which may be too easy, the precursor alone first goes on depositing at 400 °C in rev-vdW-DF2. Only bare C atoms and chains become graphite, so any other fragments can jam the face, and delay that by over 100 K. ", "r²SCAN+rVV10": 250.0, "optB88-vdW": 100.0, "RPBE": 25.0}, {"member": "RhF6", "note": "With shared crowding, 250 K. At 275 °C rev-vdW-DF2 favours solid RhF3 after RhF6, by 0.70 eV an atom; and RhF3 after CH3CH2I, by 0.68 eV an atom. The model keeps such atoms on top, for another dose to remove, so a real film may be less pure, or that solid. That rate is an upper bound, and the pressure can be several powers of ten off, so any etching, onset or end of growth there is unsure. Up to 400 °C the film is etched as RhF5 in only some functionals (400 °C in RPBE), so that may be their error. Near or below the simulated amounts of F*, DFT's layers rebuild the face or react, so their saturation is unsure, and a real face may go on reacting.", "optB88-vdW": 350.0, "RPBE": 25.0}, {"member": "RhH(CO)4", "note": "The precursor's carbon has no sink in the model's main runs, so any that stays shuts the face, and limits the growth by assumption. A lack of deposition by the precursor alone, or a window's upper end, is therefore no sign that it's stable. In the other limit, if its carbon can also become graphite with no barrier, which may be too easy, the precursor alone first goes on depositing at 75 °C in rev-vdW-DF2. Only bare C atoms and chains become graphite, so any other fragments can jam the face, and delay that by over 100 K.", "rev-vdW-DF2": 25.0, "optB88-vdW": 0.0, "RPBE": 0.0}, {"member": "RhH(PF3)4", "rev-vdW-DF2": 0.0, "r²SCAN+rVV10": 0.0, "optB88-vdW": 0.0, "RPBE": 0.0}, {"member": "[RhCl(CO)2]2", "note": "The precursor's carbon has no sink in the model's main runs, so any that stays shuts the face, and limits the growth by assumption. A lack of deposition by the precursor alone, or a window's upper end, is therefore no sign that it's stable. In the other limit, if its carbon can also become graphite with no barrier, which may be too easy, the precursor alone first goes on depositing at 250 °C in rev-vdW-DF2. Only bare C atoms and chains become graphite, so any other fragments can jam the face, and delay that by over 100 K. RhCl3 (which is assumed to be as volatile as RhI3) leaves as fast as its vapour pressure in the model allows at 475 to 650 °C in rev-vdW-DF2; 550 to 650 °C in r²SCAN+rVV10; 525 to 650 °C in optB88-vdW. That rate is an upper bound, and the pressure can be several powers of ten off, so any etching, onset or end of growth there is unsure.", "r²SCAN+rVV10": 200.0}, {"member": "[RhCl(PF3)2]2", "note": "RhCl3 (which is assumed to be as volatile as RhI3) leaves as fast as its vapour pressure in the model allows at 550 to 625 °C in r²SCAN+rVV10; 525 °C in optB88-vdW. That rate is an upper bound, and the pressure can be several powers of ten off, so any etching, onset or end of growth there is unsure.", "optB88-vdW": 200.0}]}]}